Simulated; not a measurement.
{"series": "Thermal ALD on Ir(100) with O2", "what_changes": "the metal's precursor", "about": "These values are gathered from the members' own records, and the series may have further members that aren't given here. A pair of members is compared in the methods that have both. The methods disagree on it if two put it in opposite orders, each by more than any stated margin, and it's otherwise too close to tell if one is within that margin. Signs are counted likewise. A percentage is null where the mean size is within the margin. Agreement between methods doesn't show that they're right.", "quantities": [{"quantity": "the lowest temperature at which the film grows, limited or not, in K", "methods_and_checks": ["Our own mean-field simulations of thermal ALD on one face of the film, every 25 °C from 50 to 650 °C, with rate constants from plane-wave DFT: rev-vdW-DF2's structures and vibrations, and each functional's single points. Doses are 10 Pa of the precursor for 2 s and 100 Pa of each co-reactant for 10 s. optB88-vdW is close kin to rev-vdW-DF2, and RPBE has no dispersion, which can give a molecule a false barrier to landing. The model has only the film's own surface and buries free carbon only where a quantity says so, so it can miss the decomposition that ends a real window. It assumes that by-products never return, so that an uphill cycle can run, that a dose of Si or B limits itself, and that just one layer of a compound film can react in a cycle, and mixes freely. It also assumes that H and a co-reactant's own species don't crowd the precursor's, though in DFT's layers they do. Many windows rest on that, so a note gives rev-vdW-DF2's value with shared crowding where it differs. Each cycle has its own list of steps, whose choice can change a carbon-bearing precursor's growth hundreds of times, and decide whether there is any. A full layer can jam, since a step's products need their whole size in it, which can give a false lack of growth. Growth can be very sensitive to those sizes: making one residue 7% smaller cut one cycle's a hundredfold, and giving fragments that differ only in H their own sizes, in place of one, moved some onsets by over 200 K, in several functionals alike. Growth counts as the film's where it's near its composition, the precursor doesn't go on depositing with its residues, and no one foreign solid stays favoured, with over one atom a nm² of its foreign elements on the face, through all the doses (in unlimited growth, the precursor's) of the last cycle, or of most of the last ones where they swing. One usually is after some dose, so a real film may be impure. Growth doesn't count as self-limited where a longer dose of the precursor, or of a co-reactant with Al or Zn, was found to raise the deposit steeply, to several layers. All four functionals put every checked deposition from a halide, a carbonyl or RuO4 too far uphill, by about half of its enthalpy's mean size, so a lack of growth, or etching, may be false even where they agree. This model missed our pass mark against published processes (70% of each outcome right, and temperatures within 50 K, better than guessing their median and 75% in order). So did an earlier version, whose cases guided its changes. It ran at its own doses, on flat faces, and is fitted to no case, but wasn't built blind to any. Growth counted, self-limited or not, at any temperature that the paper tried, unless one foreign solid stayed favoured. The figures are rev-vdW-DF2's. Its new cases are too few for a pass. Of 6 processes that grew the metal, it grew it in 3, but all of those are just old cases with one more dose. In 6 that grew an oxide or a nitride, it grew no metal, but nothing else either. For 7 precursors, its temperatures of decomposition were a mean 219 K from the published ones (42% of the absolute temperature; +162 K with its sign), or 120 K (23%; +40 K) if their carbon can become graphite, against 85 K for guessing their median. Many of the published ones are only upper bounds, and one is disputed. On the old cases, which are no test of the changes, it grew the metal in 19 of the 24 that did (RPBE in 4, and rev-vdW-DF2 in 2 if every adsorbate crowds every other), and wrongly in 3 of the 11 that didn't. It was off by 78 K (16%; +58 K) in 18 lowest reported temperatures of growth, against 47 K for guessing, and by 267 K (50%; +255 K) in 8 of decomposition, or 126 K (24%; +37 K) with graphite, against 86 K. Temperatures outside 50 to 650 °C count as those ends, and without graphite 9 of the 15 precursors didn't decompose below 650 °C. Most of the processes that grew the metal burn the ligands of Ru, Rh or Ir, and none confirms the model's growth from a chloride, or of a silicide or an aluminide. The model also missed our pass mark on published processes for Co, Cu, Ni, Pt, W and four nitrides, with no silicide or aluminide among them. They were listed beforehand, but the model was then changed after runs on closely related cycles, and a few weren't calculated. In rev-vdW-DF2 it grew the metal in 13 of 15 that did (7 if every adsorbate crowds every other, and 4 in RPBE), though two of those were only a Cu precursor's own decomposition. The count stayed at 13 until more of nitrogen's steps were added, which made it 14, but that came after these results had been seen, so the gain is no test. It grew the metal in just 2 of 12 more that had been set aside as poorer tests. It grew a conducting nitride in 2 of 10 that did, and only from 450 °C. Of 28 that gave an oxide, another nitride or nothing, it wrongly grew the conductor in 11 (4 with that crowding), and nothing in 14. With O₂ or O₃ as the only co-reactant, all 12 processes of Co, Cu, Ni and W really gave oxides, but it gave the metal in 7. It was off by a mean 122 K (23% of the absolute temperature; +89 K with its sign) in 11 lowest reported temperatures of growth, most of all on the nitrides, against 79 K for guessing their median. In 11 temperatures of decomposition, many only bounds and none on Cu or Ni, it was off by 264 K (51%; +264 K), or 135 K (26%; +84 K) with graphite, against 66 K. Those figures count as 650 °C the 2 that didn't grow below that, and the 7 that didn't decompose (1 with graphite)."], "members": [{"member": "Ir(C2H4)2(acac)", "note": "None up to 923 K in RPBE. Perhaps lower in rev-vdW-DF2. With shared crowding, 523 K. At 200 °C rev-vdW-DF2 favours solid C after Ir(C2H4)2(acac), by 1.00 eV an atom; and IrO2 after O2, by 0.51 eV an atom. The model keeps such atoms on top, for another dose to remove, so a real film may be less pure, or that solid. As the precursor lands, a ligand already lets go of much of its hold on the metal, so its binding includes that, and its first barriers aren't those of the whole molecule. Whether a search finds such a form is partly chance, and can make similar precursors' binding differ by over 2 eV. The precursor's carbon has no sink in the model's main runs, so any that stays shuts the face, and limits the growth by assumption. A lack of deposition by the precursor alone, or a window's upper end, is therefore no sign that it's stable. In the other limit, if its carbon can also become graphite with no barrier, which may be too easy, the precursor alone first goes on depositing at 175 °C in rev-vdW-DF2. Only bare C atoms and chains become graphite, so any other fragments can jam the face, and delay that by over 100 K. IrO2 or IrO3 leaves as fast as its vapour pressure in the model allows at 325 to 650 °C in rev-vdW-DF2; 500 to 650 °C in r²SCAN+rVV10; 350 to 650 °C in optB88-vdW. That rate is an upper bound, and the pressure can be several powers of ten off, so any etching, onset or end of growth there is unsure. Up to 400 °C the film is etched as IrO3 in only some functionals (400 °C in rev-vdW-DF2; 50 to 400 °C in RPBE), so that may be their error. At 50 °C that gas's vapour pressure is about 1e-21 Pa in rev-vdW-DF2, 1e-30 Pa in r²SCAN+rVV10, 1e-22 Pa in optB88-vdW and 1e2 Pa in RPBE.", "rev-vdW-DF2": 323.0, "r²SCAN+rVV10": 373.0, "optB88-vdW": 348.0}, {"member": "Ir(C2H4)2Cp", "note": "None up to 923 K in RPBE. Perhaps lower in rev-vdW-DF2. The cycles already deposit from 348 K in r²SCAN+rVV10 (solid IrO2) and 323 K in optB88-vdW (solid IrO2), and only the favouring of that solid keeps this from counting. How much of it would form wasn't calculated. At 225 °C rev-vdW-DF2 favours solid C after Ir(C2H4)2Cp, by 0.68 eV an atom; and IrO2 after O2, by 0.49 eV an atom. The model keeps such atoms on top, for another dose to remove, so a real film may be less pure, or that solid. The precursor's carbon has no sink in the model's main runs, so any that stays shuts the face, and limits the growth by assumption. A lack of deposition by the precursor alone, or a window's upper end, is therefore no sign that it's stable. In the other limit, if its carbon can also become graphite with no barrier, which may be too easy, the precursor alone first goes on depositing at 250 °C in rev-vdW-DF2. Only bare C atoms and chains become graphite, so any other fragments can jam the face, and delay that by over 100 K. IrO2 or IrO3 leaves as fast as its vapour pressure in the model allows at 325 to 650 °C in rev-vdW-DF2; 500 to 650 °C in r²SCAN+rVV10; 350 to 650 °C in optB88-vdW. That rate is an upper bound, and the pressure can be several powers of ten off, so any etching, onset or end of growth there is unsure. Up to 400 °C the film is etched as IrO3 in only some functionals (400 °C in rev-vdW-DF2; 400 °C in optB88-vdW; 50 to 400 °C in RPBE), so that may be their error. At 50 °C that gas's vapour pressure is about 1e-21 Pa in rev-vdW-DF2, 1e-30 Pa in r²SCAN+rVV10, 1e-22 Pa in optB88-vdW and 1e2 Pa in RPBE.", "rev-vdW-DF2": 323.0, "r²SCAN+rVV10": 373.0, "optB88-vdW": 348.0}, {"member": "Ir(CH2CHCH2)(CO)3", "note": "None up to 923 K in RPBE. With shared crowding, 498 K. At 225 °C rev-vdW-DF2 favours solid C after Ir(CH2CHCH2)(CO)3, by 1.43 eV an atom; and IrO2 after O2, by 0.49 eV an atom. The model keeps such atoms on top, for another dose to remove, so a real film may be less pure, or that solid. As the precursor lands, a ligand already lets go of much of its hold on the metal, so its binding includes that, and its first barriers aren't those of the whole molecule. Whether a search finds such a form is partly chance, and can make similar precursors' binding differ by over 2 eV. The precursor's carbon has no sink in the model's main runs, so any that stays shuts the face, and limits the growth by assumption. A lack of deposition by the precursor alone, or a window's upper end, is therefore no sign that it's stable. In the other limit, if its carbon can also become graphite with no barrier, which may be too easy, the precursor alone first goes on depositing at 175 °C in rev-vdW-DF2. Only bare C atoms and chains become graphite, so any other fragments can jam the face, and delay that by over 100 K. IrO2 or IrO3 leaves as fast as its vapour pressure in the model allows at 325 to 650 °C in rev-vdW-DF2; 500 to 650 °C in r²SCAN+rVV10; 350 to 650 °C in optB88-vdW. That rate is an upper bound, and the pressure can be several powers of ten off, so any etching, onset or end of growth there is unsure. Up to 400 °C the film is etched as IrO3 in only some functionals (50 to 400 °C in RPBE), so that may be their error. At 50 °C that gas's vapour pressure is about 1e-21 Pa in rev-vdW-DF2, 1e-30 Pa in r²SCAN+rVV10, 1e-22 Pa in optB88-vdW and 1e2 Pa in RPBE.", "rev-vdW-DF2": 423.0, "r²SCAN+rVV10": 448.0, "optB88-vdW": 448.0}, {"member": "Ir(CH2CHCH2)3", "note": "None up to 923 K in RPBE. With shared crowding, none. The cycles already deposit from 423 K in r²SCAN+rVV10 (solid IrO2), and only the favouring of that solid keeps this from counting. How much of it would form wasn't calculated. At 250 °C rev-vdW-DF2 favours solid C after Ir(CH2CHCH2)3, by 0.52 eV an atom; and IrO2 after O2, by 0.47 eV an atom. The model keeps such atoms on top, for another dose to remove, so a real film may be less pure, or that solid. The precursor's carbon has no sink in the model's main runs, so any that stays shuts the face, and limits the growth by assumption. A lack of deposition by the precursor alone, or a window's upper end, is therefore no sign that it's stable. Only bare C atoms and chains become graphite, so any other fragments can jam the face, and delay that by over 100 K. IrO2 or IrO3 leaves as fast as its vapour pressure in the model allows at 325 to 650 °C in rev-vdW-DF2; 500 to 650 °C in r²SCAN+rVV10; 350 to 650 °C in optB88-vdW. That rate is an upper bound, and the pressure can be several powers of ten off, so any etching, onset or end of growth there is unsure. Up to 400 °C the film is etched as IrO3 in only some functionals (375 to 400 °C in rev-vdW-DF2; 400 °C in optB88-vdW; 50 to 400 °C in RPBE), so that may be their error. At 50 °C that gas's vapour pressure is about 1e-21 Pa in rev-vdW-DF2, 1e-30 Pa in r²SCAN+rVV10, 1e-22 Pa in optB88-vdW and 1e2 Pa in RPBE.", "rev-vdW-DF2": 398.0, "r²SCAN+rVV10": 448.0, "optB88-vdW": 398.0}, {"member": "Ir(CH2CHCHCH2)Cp", "note": "None up to 923 K in RPBE. Perhaps lower in rev-vdW-DF2. With shared crowding, 548 K. The cycles already deposit from 323 K in optB88-vdW (solid IrO2), and only the favouring of that solid keeps this from counting. How much of it would form wasn't calculated. At 250 °C rev-vdW-DF2 favours solid C after Ir(CH2CHCHCH2)Cp, by 0.91 eV an atom; and IrO2 after O2, by 0.47 eV an atom. The model keeps such atoms on top, for another dose to remove, so a real film may be less pure, or that solid. Its outcome depends on steps whose tops weren't found. The precursor's carbon has no sink in the model's main runs, so any that stays shuts the face, and limits the growth by assumption. A lack of deposition by the precursor alone, or a window's upper end, is therefore no sign that it's stable. In the other limit, if its carbon can also become graphite with no barrier, which may be too easy, the precursor alone first goes on depositing at 225 °C in rev-vdW-DF2. Only bare C atoms and chains become graphite, so any other fragments can jam the face, and delay that by over 100 K. IrO2 or IrO3 leaves as fast as its vapour pressure in the model allows at 325 to 650 °C in rev-vdW-DF2; 500 to 650 °C in r²SCAN+rVV10; 350 to 650 °C in optB88-vdW. That rate is an upper bound, and the pressure can be several powers of ten off, so any etching, onset or end of growth there is unsure. At 50 °C in optB88-vdW the cycles don't settle, but swing, and their mean is given. Such swings need the model's uniform layer, and may not be real. Up to 400 °C the film is etched as IrO3 in only some functionals (400 °C in rev-vdW-DF2; 50 to 400 °C in RPBE), so that may be their error. At 50 °C that gas's vapour pressure is about 1e-21 Pa in rev-vdW-DF2, 1e-30 Pa in r²SCAN+rVV10, 1e-22 Pa in optB88-vdW and 1e2 Pa in RPBE.", "rev-vdW-DF2": 323.0, "r²SCAN+rVV10": 348.0, "optB88-vdW": 373.0}, {"member": "Ir(EtCp)(chd)", "note": "None up to 923 K in RPBE. With shared crowding, none. The cycles already deposit from 348 K in rev-vdW-DF2 (solid IrO2) and 398 K in optB88-vdW (solid IrO2), and only the favouring of that solid keeps this from counting. How much of it would form wasn't calculated. At 225 °C rev-vdW-DF2 favours solid C after Ir(EtCp)(chd), by 0.38 eV an atom; and IrO2 after O2, by 0.49 eV an atom. The model keeps such atoms on top, for another dose to remove, so a real film may be less pure, or that solid. The precursor's carbon has no sink in the model's main runs, so any that stays shuts the face, and limits the growth by assumption. A lack of deposition by the precursor alone, or a window's upper end, is therefore no sign that it's stable. In the other limit, if its carbon can also become graphite with no barrier, which may be too easy, the precursor alone first goes on depositing at 300 °C in rev-vdW-DF2. Only bare C atoms and chains become graphite, so any other fragments can jam the face, and delay that by over 100 K. IrO2 or IrO3 leaves as fast as its vapour pressure in the model allows at 325 to 650 °C in rev-vdW-DF2; 500 to 650 °C in r²SCAN+rVV10; 350 to 650 °C in optB88-vdW. That rate is an upper bound, and the pressure can be several powers of ten off, so any etching, onset or end of growth there is unsure. Up to 400 °C the film is etched as IrO3 in only some functionals (400 °C in rev-vdW-DF2; 400 °C in optB88-vdW; 50 to 400 °C in RPBE), so that may be their error. At 50 °C that gas's vapour pressure is about 1e-21 Pa in rev-vdW-DF2, 1e-30 Pa in r²SCAN+rVV10, 1e-22 Pa in optB88-vdW and 1e2 Pa in RPBE.", "rev-vdW-DF2": 373.0, "r²SCAN+rVV10": 448.0, "optB88-vdW": 423.0}, {"member": "Ir(EtCp)(cod)", "note": "None up to 923 K in RPBE. With shared crowding, none. At 300 °C rev-vdW-DF2 favours solid C after Ir(EtCp)(cod), by 0.56 eV an atom; and IrO2 after O2, by 0.42 eV an atom. The model keeps such atoms on top, for another dose to remove, so a real film may be less pure, or that solid. The precursor's carbon has no sink in the model's main runs, so any that stays shuts the face, and limits the growth by assumption. A lack of deposition by the precursor alone, or a window's upper end, is therefore no sign that it's stable. In the other limit, if its carbon can also become graphite with no barrier, which may be too easy, the precursor alone first goes on depositing at 325 °C in rev-vdW-DF2. Only bare C atoms and chains become graphite, so any other fragments can jam the face, and delay that by over 100 K. IrO2 or IrO3 leaves as fast as its vapour pressure in the model allows at 325 to 650 °C in rev-vdW-DF2; 500 to 650 °C in r²SCAN+rVV10; 350 to 650 °C in optB88-vdW. That rate is an upper bound, and the pressure can be several powers of ten off, so any etching, onset or end of growth there is unsure. Up to 400 °C the film is etched as IrO3 in only some functionals (375 to 400 °C in rev-vdW-DF2; 400 °C in optB88-vdW; 50 to 400 °C in RPBE), so that may be their error. At 50 °C that gas's vapour pressure is about 1e-21 Pa in rev-vdW-DF2, 1e-30 Pa in r²SCAN+rVV10, 1e-22 Pa in optB88-vdW and 1e2 Pa in RPBE.", "rev-vdW-DF2": 498.0, "r²SCAN+rVV10": 548.0, "optB88-vdW": 523.0}, {"member": "Ir(MeCp)(chd)", "note": "None up to 923 K in RPBE. With shared crowding, none. The cycles already deposit from 423 K in optB88-vdW (solid IrO2), and only the favouring of that solid keeps this from counting. How much of it would form wasn't calculated. At 300 °C rev-vdW-DF2 favours solid C after Ir(MeCp)(chd), by 0.81 eV an atom; and IrO2 after O2, by 0.42 eV an atom. The model keeps such atoms on top, for another dose to remove, so a real film may be less pure, or that solid. Its outcome depends on steps whose tops weren't found. As the precursor lands, a ligand already lets go of much of its hold on the metal, so its binding includes that, and its first barriers aren't those of the whole molecule. Whether a search finds such a form is partly chance, and can make similar precursors' binding differ by over 2 eV. The precursor's carbon has no sink in the model's main runs, so any that stays shuts the face, and limits the growth by assumption. A lack of deposition by the precursor alone, or a window's upper end, is therefore no sign that it's stable. In the other limit, if its carbon can also become graphite with no barrier, which may be too easy, the precursor alone first goes on depositing at 325 °C in rev-vdW-DF2. Only bare C atoms and chains become graphite, so any other fragments can jam the face, and delay that by over 100 K. IrO2 or IrO3 leaves as fast as its vapour pressure in the model allows at 325 to 650 °C in rev-vdW-DF2; 500 to 650 °C in r²SCAN+rVV10; 350 to 650 °C in optB88-vdW. That rate is an upper bound, and the pressure can be several powers of ten off, so any etching, onset or end of growth there is unsure. At 175 °C in rev-vdW-DF2 the cycles don't settle, but swing, and their mean is given. Such swings need the model's uniform layer, and may not be real. Up to 400 °C the film is etched as IrO3 in only some functionals (400 °C in rev-vdW-DF2; 50 to 400 °C in RPBE), so that may be their error. At 50 °C that gas's vapour pressure is about 1e-21 Pa in rev-vdW-DF2, 1e-30 Pa in r²SCAN+rVV10, 1e-22 Pa in optB88-vdW and 1e2 Pa in RPBE.", "rev-vdW-DF2": 448.0, "r²SCAN+rVV10": 448.0, "optB88-vdW": 448.0}, {"member": "Ir(MeCp)(cod)", "note": "None up to 923 K in RPBE. With shared crowding, none. At 300 °C rev-vdW-DF2 favours solid C after Ir(MeCp)(cod), by 0.84 eV an atom; and IrO2 after O2, by 0.42 eV an atom. The model keeps such atoms on top, for another dose to remove, so a real film may be less pure, or that solid. The precursor's carbon has no sink in the model's main runs, so any that stays shuts the face, and limits the growth by assumption. A lack of deposition by the precursor alone, or a window's upper end, is therefore no sign that it's stable. In the other limit, if its carbon can also become graphite with no barrier, which may be too easy, the precursor alone first goes on depositing at 325 °C in rev-vdW-DF2. Only bare C atoms and chains become graphite, so any other fragments can jam the face, and delay that by over 100 K. IrO2 or IrO3 leaves as fast as its vapour pressure in the model allows at 325 to 650 °C in rev-vdW-DF2; 500 to 650 °C in r²SCAN+rVV10; 350 to 650 °C in optB88-vdW. That rate is an upper bound, and the pressure can be several powers of ten off, so any etching, onset or end of growth there is unsure. At 250 °C in r²SCAN+rVV10; 225 °C in optB88-vdW the cycles don't settle, but swing, and their mean is given. Such swings need the model's uniform layer, and may not be real. Up to 400 °C the film is etched as IrO3 in only some functionals (375 to 400 °C in rev-vdW-DF2; 400 °C in optB88-vdW; 50 to 400 °C in RPBE), so that may be their error. At 50 °C that gas's vapour pressure is about 1e-21 Pa in rev-vdW-DF2, 1e-30 Pa in r²SCAN+rVV10, 1e-22 Pa in optB88-vdW and 1e2 Pa in RPBE.", "rev-vdW-DF2": 498.0, "r²SCAN+rVV10": 523.0, "optB88-vdW": 498.0}, {"member": "Ir(acac)(CO)2", "note": "None up to 923 K in RPBE. Perhaps lower in rev-vdW-DF2 and optB88-vdW. With shared crowding, 573 K. At 225 °C rev-vdW-DF2 favours solid C after Ir(acac)(CO)2, by 1.21 eV an atom; and IrO2 after O2, by 0.49 eV an atom. The model keeps such atoms on top, for another dose to remove, so a real film may be less pure, or that solid. The precursor's carbon has no sink in the model's main runs, so any that stays shuts the face, and limits the growth by assumption. A lack of deposition by the precursor alone, or a window's upper end, is therefore no sign that it's stable. In the other limit, if its carbon can also become graphite with no barrier, which may be too easy, the precursor alone first goes on depositing at 175 °C in rev-vdW-DF2. Only bare C atoms and chains become graphite, so any other fragments can jam the face, and delay that by over 100 K. IrO2 or IrO3 leaves as fast as its vapour pressure in the model allows at 325 to 650 °C in rev-vdW-DF2; 500 to 650 °C in r²SCAN+rVV10; 350 to 650 °C in optB88-vdW. That rate is an upper bound, and the pressure can be several powers of ten off, so any etching, onset or end of growth there is unsure. Up to 400 °C the film is etched as IrO3 in only some functionals (400 °C in rev-vdW-DF2; 50 to 400 °C in RPBE), so that may be their error. At 50 °C that gas's vapour pressure is about 1e-21 Pa in rev-vdW-DF2, 1e-30 Pa in r²SCAN+rVV10, 1e-22 Pa in optB88-vdW and 1e2 Pa in RPBE.", "rev-vdW-DF2": 323.0, "r²SCAN+rVV10": 348.0, "optB88-vdW": 323.0}, {"member": "Ir(acac)3", "note": "None up to 923 K in RPBE. With shared crowding, none. At 225 °C rev-vdW-DF2 favours solid C after Ir(acac)3, by 0.59 eV an atom; and IrO2 after O2, by 0.49 eV an atom. The model keeps such atoms on top, for another dose to remove, so a real film may be less pure, or that solid. The precursor's carbon has no sink in the model's main runs, so any that stays shuts the face, and limits the growth by assumption. A lack of deposition by the precursor alone, or a window's upper end, is therefore no sign that it's stable. In the other limit, if its carbon can also become graphite with no barrier, which may be too easy, the precursor alone first goes on depositing at 250 °C in rev-vdW-DF2. Only bare C atoms and chains become graphite, so any other fragments can jam the face, and delay that by over 100 K. IrO2 or IrO3 leaves as fast as its vapour pressure in the model allows at 325 to 650 °C in rev-vdW-DF2; 500 to 650 °C in r²SCAN+rVV10; 350 to 650 °C in optB88-vdW. That rate is an upper bound, and the pressure can be several powers of ten off, so any etching, onset or end of growth there is unsure. Up to 400 °C the film is etched as IrO3 in only some functionals (375 to 400 °C in rev-vdW-DF2; 400 °C in optB88-vdW; 50 to 400 °C in RPBE), so that may be their error. At 50 °C that gas's vapour pressure is about 1e-21 Pa in rev-vdW-DF2, 1e-30 Pa in r²SCAN+rVV10, 1e-22 Pa in optB88-vdW and 1e2 Pa in RPBE. Near or below the simulated amounts of C*, DFT's layers rebuild the face or react, so their saturation is unsure, and a real face may go on reacting.", "rev-vdW-DF2": 348.0, "r²SCAN+rVV10": 398.0, "optB88-vdW": 348.0}, {"member": "Ir(cod)Cp", "note": "None up to 923 K in RPBE. With shared crowding, none. At 300 °C rev-vdW-DF2 favours solid C after Ir(cod)Cp, by 0.90 eV an atom; and IrO2 after O2, by 0.42 eV an atom. The model keeps such atoms on top, for another dose to remove, so a real film may be less pure, or that solid. The precursor's carbon has no sink in the model's main runs, so any that stays shuts the face, and limits the growth by assumption. A lack of deposition by the precursor alone, or a window's upper end, is therefore no sign that it's stable. In the other limit, if its carbon can also become graphite with no barrier, which may be too easy, the precursor alone first goes on depositing at 300 °C in rev-vdW-DF2. Only bare C atoms and chains become graphite, so any other fragments can jam the face, and delay that by over 100 K. IrO2 or IrO3 leaves as fast as its vapour pressure in the model allows at 325 to 650 °C in rev-vdW-DF2; 500 to 650 °C in r²SCAN+rVV10; 350 to 650 °C in optB88-vdW. That rate is an upper bound, and the pressure can be several powers of ten off, so any etching, onset or end of growth there is unsure. At 250 °C in r²SCAN+rVV10 the cycles don't settle, but swing, and their mean is given. Such swings need the model's uniform layer, and may not be real. Up to 400 °C the film is etched as IrO3 in only some functionals (400 °C in rev-vdW-DF2; 400 °C in optB88-vdW; 50 to 400 °C in RPBE), so that may be their error. At 50 °C that gas's vapour pressure is about 1e-21 Pa in rev-vdW-DF2, 1e-30 Pa in r²SCAN+rVV10, 1e-22 Pa in optB88-vdW and 1e2 Pa in RPBE.", "rev-vdW-DF2": 498.0, "r²SCAN+rVV10": 523.0, "optB88-vdW": 523.0}, {"member": "Ir(hfac)(CO)2", "note": "None up to 923 K in rev-vdW-DF2, r²SCAN+rVV10, optB88-vdW and RPBE. With shared crowding, 673 K. The precursor's carbon has no sink in the model's main runs, so any that stays shuts the face, and limits the growth by assumption. A lack of deposition by the precursor alone, or a window's upper end, is therefore no sign that it's stable. In the other limit, if its carbon can also become graphite with no barrier, which may be too easy, the precursor alone still stops up to 650 °C in rev-vdW-DF2. Other residues, or fragments that don't reach bare C, can still shut the face, so that is no sign of stability either. IrO2 or IrO3 leaves as fast as its vapour pressure in the model allows at 325 to 650 °C in rev-vdW-DF2; 500 to 650 °C in r²SCAN+rVV10; 350 to 650 °C in optB88-vdW. That rate is an upper bound, and the pressure can be several powers of ten off, so any etching, onset or end of growth there is unsure. Up to 400 °C the film is etched as IrO3 in only some functionals (350 to 400 °C in rev-vdW-DF2; 375 to 400 °C in optB88-vdW; 50 to 400 °C in RPBE), so that may be their error. At 50 °C that gas's vapour pressure is about 1e-21 Pa in rev-vdW-DF2, 1e-30 Pa in r²SCAN+rVV10, 1e-22 Pa in optB88-vdW and 1e2 Pa in RPBE."}, {"member": "IrCp(CO)2", "note": "None up to 923 K in RPBE. With shared crowding, none. The cycles already deposit from 323 K in rev-vdW-DF2 (solid IrO2) and 348 K in r²SCAN+rVV10 (solid IrO2), and only the favouring of that solid keeps this from counting. How much of it would form wasn't calculated. At 225 °C rev-vdW-DF2 favours solid C after IrCp(CO)2, by 1.08 eV an atom; and IrO2 after O2, by 0.49 eV an atom. The model keeps such atoms on top, for another dose to remove, so a real film may be less pure, or that solid. As the precursor lands, a ligand already lets go of much of its hold on the metal, so its binding includes that, and its first barriers aren't those of the whole molecule. Whether a search finds such a form is partly chance, and can make similar precursors' binding differ by over 2 eV. The precursor's carbon has no sink in the model's main runs, so any that stays shuts the face, and limits the growth by assumption. A lack of deposition by the precursor alone, or a window's upper end, is therefore no sign that it's stable. In the other limit, if its carbon can also become graphite with no barrier, which may be too easy, the precursor alone first goes on depositing at 250 °C in rev-vdW-DF2. Only bare C atoms and chains become graphite, so any other fragments can jam the face, and delay that by over 100 K. IrO2 or IrO3 leaves as fast as its vapour pressure in the model allows at 325 to 650 °C in rev-vdW-DF2; 500 to 650 °C in r²SCAN+rVV10; 350 to 650 °C in optB88-vdW. That rate is an upper bound, and the pressure can be several powers of ten off, so any etching, onset or end of growth there is unsure. Up to 400 °C the film is etched as IrO3 in only some functionals (400 °C in rev-vdW-DF2; 50 to 400 °C in RPBE), so that may be their error. At 50 °C that gas's vapour pressure is about 1e-21 Pa in rev-vdW-DF2, 1e-30 Pa in r²SCAN+rVV10, 1e-22 Pa in optB88-vdW and 1e2 Pa in RPBE.", "rev-vdW-DF2": 348.0, "r²SCAN+rVV10": 373.0, "optB88-vdW": 348.0}], "agreement": {"margin": 25.0, "all methods": {"on_each_member's_sign": {"agree": 13, "disagree": 0}, "on_each_pair's_order": {"agree": 51, "disagree": 0, "too_close_to_tell": 27}}, "r²SCAN+rVV10 against rev-vdW-DF2": {"on_each_member's_sign": {"agree": 13, "disagree": 0}, "on_each_pair's_order": {"agree": 52, "disagree": 0, "too_close_to_tell": 26}, "mean_difference": 36.5, "mean_absolute_difference_as_percent_of_the_mean_size": 9.3, "mean_absolute_difference_in_changes_between_members_as_percent_of_their_mean_size": 25.8}, "optB88-vdW against rev-vdW-DF2": {"on_each_member's_sign": {"agree": 13, "disagree": 0}, "on_each_pair's_order": {"agree": 52, "disagree": 0, "too_close_to_tell": 26}, "mean_difference": 17.3, "mean_absolute_difference_as_percent_of_the_mean_size": 4.4, "mean_absolute_difference_in_changes_between_members_as_percent_of_their_mean_size": 25.0}}}, {"quantity": "the lowest temperature at which the precursor by itself goes on depositing its metal, or a carbide, nitride, oxide or phosphide of it, in K", "methods_and_checks": ["Our own mean-field simulations of thermal ALD on one face of the film, every 25 °C from 50 to 650 °C, with rate constants from plane-wave DFT: rev-vdW-DF2's structures and vibrations, and each functional's single points. Doses are 10 Pa of the precursor for 2 s and 100 Pa of each co-reactant for 10 s. optB88-vdW is close kin to rev-vdW-DF2, and RPBE has no dispersion, which can give a molecule a false barrier to landing. The model has only the film's own surface and buries free carbon only where a quantity says so, so it can miss the decomposition that ends a real window. It assumes that by-products never return, so that an uphill cycle can run, that a dose of Si or B limits itself, and that just one layer of a compound film can react in a cycle, and mixes freely. It also assumes that H and a co-reactant's own species don't crowd the precursor's, though in DFT's layers they do. Many windows rest on that, so a note gives rev-vdW-DF2's value with shared crowding where it differs. Each cycle has its own list of steps, whose choice can change a carbon-bearing precursor's growth hundreds of times, and decide whether there is any. A full layer can jam, since a step's products need their whole size in it, which can give a false lack of growth. Growth can be very sensitive to those sizes: making one residue 7% smaller cut one cycle's a hundredfold, and giving fragments that differ only in H their own sizes, in place of one, moved some onsets by over 200 K, in several functionals alike. Growth counts as the film's where it's near its composition, the precursor doesn't go on depositing with its residues, and no one foreign solid stays favoured, with over one atom a nm² of its foreign elements on the face, through all the doses (in unlimited growth, the precursor's) of the last cycle, or of most of the last ones where they swing. One usually is after some dose, so a real film may be impure. Growth doesn't count as self-limited where a longer dose of the precursor, or of a co-reactant with Al or Zn, was found to raise the deposit steeply, to several layers. All four functionals put every checked deposition from a halide, a carbonyl or RuO4 too far uphill, by about half of its enthalpy's mean size, so a lack of growth, or etching, may be false even where they agree. This model missed our pass mark against published processes (70% of each outcome right, and temperatures within 50 K, better than guessing their median and 75% in order). So did an earlier version, whose cases guided its changes. It ran at its own doses, on flat faces, and is fitted to no case, but wasn't built blind to any. Growth counted, self-limited or not, at any temperature that the paper tried, unless one foreign solid stayed favoured. The figures are rev-vdW-DF2's. Its new cases are too few for a pass. Of 6 processes that grew the metal, it grew it in 3, but all of those are just old cases with one more dose. In 6 that grew an oxide or a nitride, it grew no metal, but nothing else either. For 7 precursors, its temperatures of decomposition were a mean 219 K from the published ones (42% of the absolute temperature; +162 K with its sign), or 120 K (23%; +40 K) if their carbon can become graphite, against 85 K for guessing their median. Many of the published ones are only upper bounds, and one is disputed. On the old cases, which are no test of the changes, it grew the metal in 19 of the 24 that did (RPBE in 4, and rev-vdW-DF2 in 2 if every adsorbate crowds every other), and wrongly in 3 of the 11 that didn't. It was off by 78 K (16%; +58 K) in 18 lowest reported temperatures of growth, against 47 K for guessing, and by 267 K (50%; +255 K) in 8 of decomposition, or 126 K (24%; +37 K) with graphite, against 86 K. Temperatures outside 50 to 650 °C count as those ends, and without graphite 9 of the 15 precursors didn't decompose below 650 °C. Most of the processes that grew the metal burn the ligands of Ru, Rh or Ir, and none confirms the model's growth from a chloride, or of a silicide or an aluminide. The model also missed our pass mark on published processes for Co, Cu, Ni, Pt, W and four nitrides, with no silicide or aluminide among them. They were listed beforehand, but the model was then changed after runs on closely related cycles, and a few weren't calculated. In rev-vdW-DF2 it grew the metal in 13 of 15 that did (7 if every adsorbate crowds every other, and 4 in RPBE), though two of those were only a Cu precursor's own decomposition. The count stayed at 13 until more of nitrogen's steps were added, which made it 14, but that came after these results had been seen, so the gain is no test. It grew the metal in just 2 of 12 more that had been set aside as poorer tests. It grew a conducting nitride in 2 of 10 that did, and only from 450 °C. Of 28 that gave an oxide, another nitride or nothing, it wrongly grew the conductor in 11 (4 with that crowding), and nothing in 14. With O₂ or O₃ as the only co-reactant, all 12 processes of Co, Cu, Ni and W really gave oxides, but it gave the metal in 7. It was off by a mean 122 K (23% of the absolute temperature; +89 K with its sign) in 11 lowest reported temperatures of growth, most of all on the nitrides, against 79 K for guessing their median. In 11 temperatures of decomposition, many only bounds and none on Cu or Ni, it was off by 264 K (51%; +264 K), or 135 K (26%; +84 K) with graphite, against 66 K. Those figures count as 650 °C the 2 that didn't grow below that, and the 7 that didn't decompose (1 with graphite)."], "members": [{"member": "Ir(C2H4)2(acac)", "note": "No temperature can be given in rev-vdW-DF2, r²SCAN+rVV10, optB88-vdW and RPBE. As the precursor lands, a ligand already lets go of much of its hold on the metal, so its binding includes that, and its first barriers aren't those of the whole molecule. Whether a search finds such a form is partly chance, and can make similar precursors' binding differ by over 2 eV. The precursor's carbon has no sink in the model's main runs, so any that stays shuts the face, and limits the growth by assumption. A lack of deposition by the precursor alone, or a window's upper end, is therefore no sign that it's stable. In the other limit, if its carbon can also become graphite with no barrier, which may be too easy, the precursor alone first goes on depositing at 175 °C in rev-vdW-DF2. Only bare C atoms and chains become graphite, so any other fragments can jam the face, and delay that by over 100 K."}, {"member": "Ir(C2H4)2Cp", "note": "No temperature can be given in rev-vdW-DF2, r²SCAN+rVV10, optB88-vdW and RPBE. The precursor's carbon has no sink in the model's main runs, so any that stays shuts the face, and limits the growth by assumption. A lack of deposition by the precursor alone, or a window's upper end, is therefore no sign that it's stable. In the other limit, if its carbon can also become graphite with no barrier, which may be too easy, the precursor alone first goes on depositing at 250 °C in rev-vdW-DF2. Only bare C atoms and chains become graphite, so any other fragments can jam the face, and delay that by over 100 K."}, {"member": "Ir(CH2CHCH2)(CO)3", "note": "No temperature can be given in RPBE. As the precursor lands, a ligand already lets go of much of its hold on the metal, so its binding includes that, and its first barriers aren't those of the whole molecule. Whether a search finds such a form is partly chance, and can make similar precursors' binding differ by over 2 eV. The precursor's carbon has no sink in the model's main runs, so any that stays shuts the face, and limits the growth by assumption. A lack of deposition by the precursor alone, or a window's upper end, is therefore no sign that it's stable. In the other limit, if its carbon can also become graphite with no barrier, which may be too easy, the precursor alone first goes on depositing at 175 °C in rev-vdW-DF2. Only bare C atoms and chains become graphite, so any other fragments can jam the face, and delay that by over 100 K.", "rev-vdW-DF2": 523.0, "r²SCAN+rVV10": 548.0, "optB88-vdW": 473.0}, {"member": "Ir(CH2CHCH2)3", "note": "No temperature can be given in rev-vdW-DF2, r²SCAN+rVV10, optB88-vdW and RPBE. The precursor's carbon has no sink in the model's main runs, so any that stays shuts the face, and limits the growth by assumption. A lack of deposition by the precursor alone, or a window's upper end, is therefore no sign that it's stable. Only bare C atoms and chains become graphite, so any other fragments can jam the face, and delay that by over 100 K."}, {"member": "Ir(CH2CHCHCH2)Cp", "note": "No temperature can be given in rev-vdW-DF2, r²SCAN+rVV10 and RPBE. With shared crowding, 798 K. Its outcome depends on steps whose tops weren't found. The precursor's carbon has no sink in the model's main runs, so any that stays shuts the face, and limits the growth by assumption. A lack of deposition by the precursor alone, or a window's upper end, is therefore no sign that it's stable. In the other limit, if its carbon can also become graphite with no barrier, which may be too easy, the precursor alone first goes on depositing at 225 °C in rev-vdW-DF2. Only bare C atoms and chains become graphite, so any other fragments can jam the face, and delay that by over 100 K.", "optB88-vdW": 698.0}, {"member": "Ir(EtCp)(chd)", "note": "No temperature can be given in rev-vdW-DF2, r²SCAN+rVV10, optB88-vdW and RPBE. The precursor's carbon has no sink in the model's main runs, so any that stays shuts the face, and limits the growth by assumption. A lack of deposition by the precursor alone, or a window's upper end, is therefore no sign that it's stable. In the other limit, if its carbon can also become graphite with no barrier, which may be too easy, the precursor alone first goes on depositing at 300 °C in rev-vdW-DF2. Only bare C atoms and chains become graphite, so any other fragments can jam the face, and delay that by over 100 K."}, {"member": "Ir(EtCp)(cod)", "note": "No temperature can be given in rev-vdW-DF2, r²SCAN+rVV10, optB88-vdW and RPBE. The precursor's carbon has no sink in the model's main runs, so any that stays shuts the face, and limits the growth by assumption. A lack of deposition by the precursor alone, or a window's upper end, is therefore no sign that it's stable. In the other limit, if its carbon can also become graphite with no barrier, which may be too easy, the precursor alone first goes on depositing at 325 °C in rev-vdW-DF2. Only bare C atoms and chains become graphite, so any other fragments can jam the face, and delay that by over 100 K."}, {"member": "Ir(MeCp)(chd)", "note": "No temperature can be given in rev-vdW-DF2, r²SCAN+rVV10 and RPBE. With shared crowding, 898 K. Its outcome depends on steps whose tops weren't found. As the precursor lands, a ligand already lets go of much of its hold on the metal, so its binding includes that, and its first barriers aren't those of the whole molecule. Whether a search finds such a form is partly chance, and can make similar precursors' binding differ by over 2 eV. The precursor's carbon has no sink in the model's main runs, so any that stays shuts the face, and limits the growth by assumption. A lack of deposition by the precursor alone, or a window's upper end, is therefore no sign that it's stable. In the other limit, if its carbon can also become graphite with no barrier, which may be too easy, the precursor alone first goes on depositing at 325 °C in rev-vdW-DF2. Only bare C atoms and chains become graphite, so any other fragments can jam the face, and delay that by over 100 K.", "optB88-vdW": 798.0}, {"member": "Ir(MeCp)(cod)", "note": "No temperature can be given in rev-vdW-DF2, r²SCAN+rVV10, optB88-vdW and RPBE. The precursor's carbon has no sink in the model's main runs, so any that stays shuts the face, and limits the growth by assumption. A lack of deposition by the precursor alone, or a window's upper end, is therefore no sign that it's stable. In the other limit, if its carbon can also become graphite with no barrier, which may be too easy, the precursor alone first goes on depositing at 325 °C in rev-vdW-DF2. Only bare C atoms and chains become graphite, so any other fragments can jam the face, and delay that by over 100 K."}, {"member": "Ir(acac)(CO)2", "note": "No temperature can be given in rev-vdW-DF2, r²SCAN+rVV10, optB88-vdW and RPBE. The precursor's carbon has no sink in the model's main runs, so any that stays shuts the face, and limits the growth by assumption. A lack of deposition by the precursor alone, or a window's upper end, is therefore no sign that it's stable. In the other limit, if its carbon can also become graphite with no barrier, which may be too easy, the precursor alone first goes on depositing at 175 °C in rev-vdW-DF2. Only bare C atoms and chains become graphite, so any other fragments can jam the face, and delay that by over 100 K."}, {"member": "Ir(acac)3", "note": "No temperature can be given in rev-vdW-DF2, r²SCAN+rVV10, optB88-vdW and RPBE. The precursor's carbon has no sink in the model's main runs, so any that stays shuts the face, and limits the growth by assumption. A lack of deposition by the precursor alone, or a window's upper end, is therefore no sign that it's stable. In the other limit, if its carbon can also become graphite with no barrier, which may be too easy, the precursor alone first goes on depositing at 250 °C in rev-vdW-DF2. Only bare C atoms and chains become graphite, so any other fragments can jam the face, and delay that by over 100 K. Near or below the simulated amounts of C*, DFT's layers rebuild the face or react, so their saturation is unsure, and a real face may go on reacting."}, {"member": "Ir(cod)Cp", "note": "No temperature can be given in rev-vdW-DF2, r²SCAN+rVV10, optB88-vdW and RPBE. The precursor's carbon has no sink in the model's main runs, so any that stays shuts the face, and limits the growth by assumption. A lack of deposition by the precursor alone, or a window's upper end, is therefore no sign that it's stable. In the other limit, if its carbon can also become graphite with no barrier, which may be too easy, the precursor alone first goes on depositing at 300 °C in rev-vdW-DF2. Only bare C atoms and chains become graphite, so any other fragments can jam the face, and delay that by over 100 K."}, {"member": "Ir(hfac)(CO)2", "note": "No temperature can be given in rev-vdW-DF2, r²SCAN+rVV10, optB88-vdW and RPBE. The precursor's carbon has no sink in the model's main runs, so any that stays shuts the face, and limits the growth by assumption. A lack of deposition by the precursor alone, or a window's upper end, is therefore no sign that it's stable. In the other limit, if its carbon can also become graphite with no barrier, which may be too easy, the precursor alone still stops up to 650 °C in rev-vdW-DF2. Other residues, or fragments that don't reach bare C, can still shut the face, so that is no sign of stability either."}, {"member": "IrCp(CO)2", "note": "No temperature can be given in rev-vdW-DF2 and RPBE. With shared crowding, 798 K. As the precursor lands, a ligand already lets go of much of its hold on the metal, so its binding includes that, and its first barriers aren't those of the whole molecule. Whether a search finds such a form is partly chance, and can make similar precursors' binding differ by over 2 eV. The precursor's carbon has no sink in the model's main runs, so any that stays shuts the face, and limits the growth by assumption. A lack of deposition by the precursor alone, or a window's upper end, is therefore no sign that it's stable. In the other limit, if its carbon can also become graphite with no barrier, which may be too easy, the precursor alone first goes on depositing at 250 °C in rev-vdW-DF2. Only bare C atoms and chains become graphite, so any other fragments can jam the face, and delay that by over 100 K.", "r²SCAN+rVV10": 848.0, "optB88-vdW": 773.0}], "agreement": {"margin": 25.0, "all methods": {"on_each_member's_sign": {"agree": 2, "disagree": 0}, "on_each_pair's_order": {"agree": 1, "disagree": 0}}, "r²SCAN+rVV10 against optB88-vdW": {"on_each_member's_sign": {"agree": 2, "disagree": 0}, "on_each_pair's_order": {"agree": 1, "disagree": 0}, "mean_absolute_difference_as_percent_of_the_mean_size": 12.0, "mean_absolute_difference_in_changes_between_members_as_percent_of_their_mean_size": 0.0}}}, {"quantity": "the lowest temperature at which one dose of the precursor by itself leaves a C atom a nm² in broken ligands, in K", "methods_and_checks": ["Our own mean-field simulations of thermal ALD on one face of the film, every 25 °C from 50 to 650 °C, with rate constants from plane-wave DFT: rev-vdW-DF2's structures and vibrations, and each functional's single points. Doses are 10 Pa of the precursor for 2 s and 100 Pa of each co-reactant for 10 s. optB88-vdW is close kin to rev-vdW-DF2, and RPBE has no dispersion, which can give a molecule a false barrier to landing. The model has only the film's own surface and buries free carbon only where a quantity says so, so it can miss the decomposition that ends a real window. It assumes that by-products never return, so that an uphill cycle can run, that a dose of Si or B limits itself, and that just one layer of a compound film can react in a cycle, and mixes freely. It also assumes that H and a co-reactant's own species don't crowd the precursor's, though in DFT's layers they do. Many windows rest on that, so a note gives rev-vdW-DF2's value with shared crowding where it differs. Each cycle has its own list of steps, whose choice can change a carbon-bearing precursor's growth hundreds of times, and decide whether there is any. A full layer can jam, since a step's products need their whole size in it, which can give a false lack of growth. Growth can be very sensitive to those sizes: making one residue 7% smaller cut one cycle's a hundredfold, and giving fragments that differ only in H their own sizes, in place of one, moved some onsets by over 200 K, in several functionals alike. Growth counts as the film's where it's near its composition, the precursor doesn't go on depositing with its residues, and no one foreign solid stays favoured, with over one atom a nm² of its foreign elements on the face, through all the doses (in unlimited growth, the precursor's) of the last cycle, or of most of the last ones where they swing. One usually is after some dose, so a real film may be impure. Growth doesn't count as self-limited where a longer dose of the precursor, or of a co-reactant with Al or Zn, was found to raise the deposit steeply, to several layers. All four functionals put every checked deposition from a halide, a carbonyl or RuO4 too far uphill, by about half of its enthalpy's mean size, so a lack of growth, or etching, may be false even where they agree. This model missed our pass mark against published processes (70% of each outcome right, and temperatures within 50 K, better than guessing their median and 75% in order). So did an earlier version, whose cases guided its changes. It ran at its own doses, on flat faces, and is fitted to no case, but wasn't built blind to any. Growth counted, self-limited or not, at any temperature that the paper tried, unless one foreign solid stayed favoured. The figures are rev-vdW-DF2's. Its new cases are too few for a pass. Of 6 processes that grew the metal, it grew it in 3, but all of those are just old cases with one more dose. In 6 that grew an oxide or a nitride, it grew no metal, but nothing else either. For 7 precursors, its temperatures of decomposition were a mean 219 K from the published ones (42% of the absolute temperature; +162 K with its sign), or 120 K (23%; +40 K) if their carbon can become graphite, against 85 K for guessing their median. Many of the published ones are only upper bounds, and one is disputed. On the old cases, which are no test of the changes, it grew the metal in 19 of the 24 that did (RPBE in 4, and rev-vdW-DF2 in 2 if every adsorbate crowds every other), and wrongly in 3 of the 11 that didn't. It was off by 78 K (16%; +58 K) in 18 lowest reported temperatures of growth, against 47 K for guessing, and by 267 K (50%; +255 K) in 8 of decomposition, or 126 K (24%; +37 K) with graphite, against 86 K. Temperatures outside 50 to 650 °C count as those ends, and without graphite 9 of the 15 precursors didn't decompose below 650 °C. Most of the processes that grew the metal burn the ligands of Ru, Rh or Ir, and none confirms the model's growth from a chloride, or of a silicide or an aluminide. The model also missed our pass mark on published processes for Co, Cu, Ni, Pt, W and four nitrides, with no silicide or aluminide among them. They were listed beforehand, but the model was then changed after runs on closely related cycles, and a few weren't calculated. In rev-vdW-DF2 it grew the metal in 13 of 15 that did (7 if every adsorbate crowds every other, and 4 in RPBE), though two of those were only a Cu precursor's own decomposition. The count stayed at 13 until more of nitrogen's steps were added, which made it 14, but that came after these results had been seen, so the gain is no test. It grew the metal in just 2 of 12 more that had been set aside as poorer tests. It grew a conducting nitride in 2 of 10 that did, and only from 450 °C. Of 28 that gave an oxide, another nitride or nothing, it wrongly grew the conductor in 11 (4 with that crowding), and nothing in 14. With O₂ or O₃ as the only co-reactant, all 12 processes of Co, Cu, Ni and W really gave oxides, but it gave the metal in 7. It was off by a mean 122 K (23% of the absolute temperature; +89 K with its sign) in 11 lowest reported temperatures of growth, most of all on the nitrides, against 79 K for guessing their median. In 11 temperatures of decomposition, many only bounds and none on Cu or Ni, it was off by 264 K (51%; +264 K), or 135 K (26%; +84 K) with graphite, against 66 K. Those figures count as 650 °C the 2 that didn't grow below that, and the 7 that didn't decompose (1 with graphite)."], "members": [{"member": "Ir(C2H4)2(acac)", "note": "Perhaps lower in rev-vdW-DF2, r²SCAN+rVV10, optB88-vdW and RPBE. As the precursor lands, a ligand already lets go of much of its hold on the metal, so its binding includes that, and its first barriers aren't those of the whole molecule. Whether a search finds such a form is partly chance, and can make similar precursors' binding differ by over 2 eV. The precursor's carbon has no sink in the model's main runs, so any that stays shuts the face, and limits the growth by assumption. A lack of deposition by the precursor alone, or a window's upper end, is therefore no sign that it's stable. In the other limit, if its carbon can also become graphite with no barrier, which may be too easy, the precursor alone first goes on depositing at 175 °C in rev-vdW-DF2. Only bare C atoms and chains become graphite, so any other fragments can jam the face, and delay that by over 100 K.", "rev-vdW-DF2": 323.0, "r²SCAN+rVV10": 323.0, "optB88-vdW": 323.0, "RPBE": 323.0}, {"member": "Ir(C2H4)2Cp", "note": "None up to 923 K in RPBE. Perhaps lower in rev-vdW-DF2, r²SCAN+rVV10 and optB88-vdW. The precursor's carbon has no sink in the model's main runs, so any that stays shuts the face, and limits the growth by assumption. A lack of deposition by the precursor alone, or a window's upper end, is therefore no sign that it's stable. In the other limit, if its carbon can also become graphite with no barrier, which may be too easy, the precursor alone first goes on depositing at 250 °C in rev-vdW-DF2. Only bare C atoms and chains become graphite, so any other fragments can jam the face, and delay that by over 100 K.", "rev-vdW-DF2": 323.0, "r²SCAN+rVV10": 323.0, "optB88-vdW": 323.0}, {"member": "Ir(CH2CHCH2)(CO)3", "note": "Perhaps lower in rev-vdW-DF2, r²SCAN+rVV10, optB88-vdW and RPBE. As the precursor lands, a ligand already lets go of much of its hold on the metal, so its binding includes that, and its first barriers aren't those of the whole molecule. Whether a search finds such a form is partly chance, and can make similar precursors' binding differ by over 2 eV. The precursor's carbon has no sink in the model's main runs, so any that stays shuts the face, and limits the growth by assumption. A lack of deposition by the precursor alone, or a window's upper end, is therefore no sign that it's stable. In the other limit, if its carbon can also become graphite with no barrier, which may be too easy, the precursor alone first goes on depositing at 175 °C in rev-vdW-DF2. Only bare C atoms and chains become graphite, so any other fragments can jam the face, and delay that by over 100 K.", "rev-vdW-DF2": 323.0, "r²SCAN+rVV10": 323.0, "optB88-vdW": 323.0, "RPBE": 323.0}, {"member": "Ir(CH2CHCH2)3", "note": "Perhaps lower in rev-vdW-DF2, r²SCAN+rVV10 and optB88-vdW. The precursor's carbon has no sink in the model's main runs, so any that stays shuts the face, and limits the growth by assumption. A lack of deposition by the precursor alone, or a window's upper end, is therefore no sign that it's stable. Only bare C atoms and chains become graphite, so any other fragments can jam the face, and delay that by over 100 K.", "rev-vdW-DF2": 323.0, "r²SCAN+rVV10": 323.0, "optB88-vdW": 323.0, "RPBE": 698.0}, {"member": "Ir(CH2CHCHCH2)Cp", "note": "None up to 923 K in RPBE. Perhaps lower in rev-vdW-DF2, r²SCAN+rVV10 and optB88-vdW. Its outcome depends on steps whose tops weren't found. The precursor's carbon has no sink in the model's main runs, so any that stays shuts the face, and limits the growth by assumption. A lack of deposition by the precursor alone, or a window's upper end, is therefore no sign that it's stable. In the other limit, if its carbon can also become graphite with no barrier, which may be too easy, the precursor alone first goes on depositing at 225 °C in rev-vdW-DF2. Only bare C atoms and chains become graphite, so any other fragments can jam the face, and delay that by over 100 K.", "rev-vdW-DF2": 323.0, "r²SCAN+rVV10": 323.0, "optB88-vdW": 323.0}, {"member": "Ir(EtCp)(chd)", "note": "None up to 923 K in RPBE. Perhaps lower in rev-vdW-DF2, r²SCAN+rVV10 and optB88-vdW. The precursor's carbon has no sink in the model's main runs, so any that stays shuts the face, and limits the growth by assumption. A lack of deposition by the precursor alone, or a window's upper end, is therefore no sign that it's stable. In the other limit, if its carbon can also become graphite with no barrier, which may be too easy, the precursor alone first goes on depositing at 300 °C in rev-vdW-DF2. Only bare C atoms and chains become graphite, so any other fragments can jam the face, and delay that by over 100 K.", "rev-vdW-DF2": 323.0, "r²SCAN+rVV10": 323.0, "optB88-vdW": 323.0}, {"member": "Ir(EtCp)(cod)", "note": "None up to 923 K in RPBE. Perhaps lower in rev-vdW-DF2, r²SCAN+rVV10 and optB88-vdW. The precursor's carbon has no sink in the model's main runs, so any that stays shuts the face, and limits the growth by assumption. A lack of deposition by the precursor alone, or a window's upper end, is therefore no sign that it's stable. In the other limit, if its carbon can also become graphite with no barrier, which may be too easy, the precursor alone first goes on depositing at 325 °C in rev-vdW-DF2. Only bare C atoms and chains become graphite, so any other fragments can jam the face, and delay that by over 100 K.", "rev-vdW-DF2": 323.0, "r²SCAN+rVV10": 323.0, "optB88-vdW": 323.0}, {"member": "Ir(MeCp)(chd)", "note": "Perhaps lower in rev-vdW-DF2, r²SCAN+rVV10, optB88-vdW and RPBE. Its outcome depends on steps whose tops weren't found. As the precursor lands, a ligand already lets go of much of its hold on the metal, so its binding includes that, and its first barriers aren't those of the whole molecule. Whether a search finds such a form is partly chance, and can make similar precursors' binding differ by over 2 eV. The precursor's carbon has no sink in the model's main runs, so any that stays shuts the face, and limits the growth by assumption. A lack of deposition by the precursor alone, or a window's upper end, is therefore no sign that it's stable. In the other limit, if its carbon can also become graphite with no barrier, which may be too easy, the precursor alone first goes on depositing at 325 °C in rev-vdW-DF2. Only bare C atoms and chains become graphite, so any other fragments can jam the face, and delay that by over 100 K.", "rev-vdW-DF2": 323.0, "r²SCAN+rVV10": 323.0, "optB88-vdW": 323.0, "RPBE": 323.0}, {"member": "Ir(MeCp)(cod)", "note": "None up to 923 K in RPBE. Perhaps lower in rev-vdW-DF2, r²SCAN+rVV10 and optB88-vdW. The precursor's carbon has no sink in the model's main runs, so any that stays shuts the face, and limits the growth by assumption. A lack of deposition by the precursor alone, or a window's upper end, is therefore no sign that it's stable. In the other limit, if its carbon can also become graphite with no barrier, which may be too easy, the precursor alone first goes on depositing at 325 °C in rev-vdW-DF2. Only bare C atoms and chains become graphite, so any other fragments can jam the face, and delay that by over 100 K.", "rev-vdW-DF2": 323.0, "r²SCAN+rVV10": 323.0, "optB88-vdW": 323.0}, {"member": "Ir(acac)(CO)2", "note": "Perhaps lower in rev-vdW-DF2, r²SCAN+rVV10, optB88-vdW and RPBE. The precursor's carbon has no sink in the model's main runs, so any that stays shuts the face, and limits the growth by assumption. A lack of deposition by the precursor alone, or a window's upper end, is therefore no sign that it's stable. In the other limit, if its carbon can also become graphite with no barrier, which may be too easy, the precursor alone first goes on depositing at 175 °C in rev-vdW-DF2. Only bare C atoms and chains become graphite, so any other fragments can jam the face, and delay that by over 100 K.", "rev-vdW-DF2": 323.0, "r²SCAN+rVV10": 323.0, "optB88-vdW": 323.0, "RPBE": 323.0}, {"member": "Ir(acac)3", "note": "None up to 923 K in RPBE. Perhaps lower in rev-vdW-DF2, r²SCAN+rVV10 and optB88-vdW. The precursor's carbon has no sink in the model's main runs, so any that stays shuts the face, and limits the growth by assumption. A lack of deposition by the precursor alone, or a window's upper end, is therefore no sign that it's stable. In the other limit, if its carbon can also become graphite with no barrier, which may be too easy, the precursor alone first goes on depositing at 250 °C in rev-vdW-DF2. Only bare C atoms and chains become graphite, so any other fragments can jam the face, and delay that by over 100 K. Near or below the simulated amounts of C*, DFT's layers rebuild the face or react, so their saturation is unsure, and a real face may go on reacting.", "rev-vdW-DF2": 323.0, "r²SCAN+rVV10": 323.0, "optB88-vdW": 323.0}, {"member": "Ir(cod)Cp", "note": "Perhaps lower in rev-vdW-DF2, r²SCAN+rVV10 and optB88-vdW. The precursor's carbon has no sink in the model's main runs, so any that stays shuts the face, and limits the growth by assumption. A lack of deposition by the precursor alone, or a window's upper end, is therefore no sign that it's stable. In the other limit, if its carbon can also become graphite with no barrier, which may be too easy, the precursor alone first goes on depositing at 300 °C in rev-vdW-DF2. Only bare C atoms and chains become graphite, so any other fragments can jam the face, and delay that by over 100 K.", "rev-vdW-DF2": 323.0, "r²SCAN+rVV10": 323.0, "optB88-vdW": 323.0, "RPBE": 773.0}, {"member": "Ir(hfac)(CO)2", "note": "Perhaps lower in rev-vdW-DF2, r²SCAN+rVV10, optB88-vdW and RPBE. The precursor's carbon has no sink in the model's main runs, so any that stays shuts the face, and limits the growth by assumption. A lack of deposition by the precursor alone, or a window's upper end, is therefore no sign that it's stable. In the other limit, if its carbon can also become graphite with no barrier, which may be too easy, the precursor alone still stops up to 650 °C in rev-vdW-DF2. Other residues, or fragments that don't reach bare C, can still shut the face, so that is no sign of stability either.", "rev-vdW-DF2": 323.0, "r²SCAN+rVV10": 323.0, "optB88-vdW": 323.0, "RPBE": 323.0}, {"member": "IrCp(CO)2", "note": "Perhaps lower in rev-vdW-DF2, r²SCAN+rVV10 and optB88-vdW. As the precursor lands, a ligand already lets go of much of its hold on the metal, so its binding includes that, and its first barriers aren't those of the whole molecule. Whether a search finds such a form is partly chance, and can make similar precursors' binding differ by over 2 eV. The precursor's carbon has no sink in the model's main runs, so any that stays shuts the face, and limits the growth by assumption. A lack of deposition by the precursor alone, or a window's upper end, is therefore no sign that it's stable. In the other limit, if its carbon can also become graphite with no barrier, which may be too easy, the precursor alone first goes on depositing at 250 °C in rev-vdW-DF2. Only bare C atoms and chains become graphite, so any other fragments can jam the face, and delay that by over 100 K.", "rev-vdW-DF2": 323.0, "r²SCAN+rVV10": 323.0, "optB88-vdW": 323.0, "RPBE": 623.0}], "agreement": {"margin": 25.0, "all methods but RPBE": {"on_each_member's_sign": {"agree": 14, "disagree": 0}, "on_each_pair's_order": {"agree": 0, "disagree": 0, "too_close_to_tell": 91}}, "all methods": {"on_each_member's_sign": {"agree": 14, "disagree": 0}, "on_each_pair's_order": {"agree": 0, "disagree": 0, "too_close_to_tell": 91}}, "r²SCAN+rVV10 against rev-vdW-DF2": {"on_each_member's_sign": {"agree": 14, "disagree": 0}, "on_each_pair's_order": {"agree": 0, "disagree": 0, "too_close_to_tell": 91}, "mean_difference": 0.0, "mean_absolute_difference_as_percent_of_the_mean_size": 0.0, "mean_absolute_difference_in_changes_between_members_as_percent_of_their_mean_size": null}, "optB88-vdW against rev-vdW-DF2": {"on_each_member's_sign": {"agree": 14, "disagree": 0}, "on_each_pair's_order": {"agree": 0, "disagree": 0, "too_close_to_tell": 91}, "mean_difference": 0.0, "mean_absolute_difference_as_percent_of_the_mean_size": 0.0, "mean_absolute_difference_in_changes_between_members_as_percent_of_their_mean_size": null}, "RPBE against rev-vdW-DF2": {"on_each_member's_sign": {"agree": 8, "disagree": 0}, "on_each_pair's_order": {"agree": 0, "disagree": 0, "too_close_to_tell": 28}, "mean_difference": 141.0, "mean_absolute_difference_as_percent_of_the_mean_size": 43.5, "mean_absolute_difference_in_changes_between_members_as_percent_of_their_mean_size": null}}}, {"quantity": "the lowest temperature at which the precursor by itself goes on depositing if its carbon can also become graphite with no barrier, in K", "methods_and_checks": ["Our own mean-field simulations of thermal ALD on one face of the film, every 25 °C from 50 to 650 °C, with rate constants from plane-wave DFT: rev-vdW-DF2's structures and vibrations, and each functional's single points. Doses are 10 Pa of the precursor for 2 s and 100 Pa of each co-reactant for 10 s. optB88-vdW is close kin to rev-vdW-DF2, and RPBE has no dispersion, which can give a molecule a false barrier to landing. The model has only the film's own surface and buries free carbon only where a quantity says so, so it can miss the decomposition that ends a real window. It assumes that by-products never return, so that an uphill cycle can run, that a dose of Si or B limits itself, and that just one layer of a compound film can react in a cycle, and mixes freely. It also assumes that H and a co-reactant's own species don't crowd the precursor's, though in DFT's layers they do. Many windows rest on that, so a note gives rev-vdW-DF2's value with shared crowding where it differs. Each cycle has its own list of steps, whose choice can change a carbon-bearing precursor's growth hundreds of times, and decide whether there is any. A full layer can jam, since a step's products need their whole size in it, which can give a false lack of growth. Growth can be very sensitive to those sizes: making one residue 7% smaller cut one cycle's a hundredfold, and giving fragments that differ only in H their own sizes, in place of one, moved some onsets by over 200 K, in several functionals alike. Growth counts as the film's where it's near its composition, the precursor doesn't go on depositing with its residues, and no one foreign solid stays favoured, with over one atom a nm² of its foreign elements on the face, through all the doses (in unlimited growth, the precursor's) of the last cycle, or of most of the last ones where they swing. One usually is after some dose, so a real film may be impure. Growth doesn't count as self-limited where a longer dose of the precursor, or of a co-reactant with Al or Zn, was found to raise the deposit steeply, to several layers. All four functionals put every checked deposition from a halide, a carbonyl or RuO4 too far uphill, by about half of its enthalpy's mean size, so a lack of growth, or etching, may be false even where they agree. This model missed our pass mark against published processes (70% of each outcome right, and temperatures within 50 K, better than guessing their median and 75% in order). So did an earlier version, whose cases guided its changes. It ran at its own doses, on flat faces, and is fitted to no case, but wasn't built blind to any. Growth counted, self-limited or not, at any temperature that the paper tried, unless one foreign solid stayed favoured. The figures are rev-vdW-DF2's. Its new cases are too few for a pass. Of 6 processes that grew the metal, it grew it in 3, but all of those are just old cases with one more dose. In 6 that grew an oxide or a nitride, it grew no metal, but nothing else either. For 7 precursors, its temperatures of decomposition were a mean 219 K from the published ones (42% of the absolute temperature; +162 K with its sign), or 120 K (23%; +40 K) if their carbon can become graphite, against 85 K for guessing their median. Many of the published ones are only upper bounds, and one is disputed. On the old cases, which are no test of the changes, it grew the metal in 19 of the 24 that did (RPBE in 4, and rev-vdW-DF2 in 2 if every adsorbate crowds every other), and wrongly in 3 of the 11 that didn't. It was off by 78 K (16%; +58 K) in 18 lowest reported temperatures of growth, against 47 K for guessing, and by 267 K (50%; +255 K) in 8 of decomposition, or 126 K (24%; +37 K) with graphite, against 86 K. Temperatures outside 50 to 650 °C count as those ends, and without graphite 9 of the 15 precursors didn't decompose below 650 °C. Most of the processes that grew the metal burn the ligands of Ru, Rh or Ir, and none confirms the model's growth from a chloride, or of a silicide or an aluminide. The model also missed our pass mark on published processes for Co, Cu, Ni, Pt, W and four nitrides, with no silicide or aluminide among them. They were listed beforehand, but the model was then changed after runs on closely related cycles, and a few weren't calculated. In rev-vdW-DF2 it grew the metal in 13 of 15 that did (7 if every adsorbate crowds every other, and 4 in RPBE), though two of those were only a Cu precursor's own decomposition. The count stayed at 13 until more of nitrogen's steps were added, which made it 14, but that came after these results had been seen, so the gain is no test. It grew the metal in just 2 of 12 more that had been set aside as poorer tests. It grew a conducting nitride in 2 of 10 that did, and only from 450 °C. Of 28 that gave an oxide, another nitride or nothing, it wrongly grew the conductor in 11 (4 with that crowding), and nothing in 14. With O₂ or O₃ as the only co-reactant, all 12 processes of Co, Cu, Ni and W really gave oxides, but it gave the metal in 7. It was off by a mean 122 K (23% of the absolute temperature; +89 K with its sign) in 11 lowest reported temperatures of growth, most of all on the nitrides, against 79 K for guessing their median. In 11 temperatures of decomposition, many only bounds and none on Cu or Ni, it was off by 264 K (51%; +264 K), or 135 K (26%; +84 K) with graphite, against 66 K. Those figures count as 650 °C the 2 that didn't grow below that, and the 7 that didn't decompose (1 with graphite)."], "members": [{"member": "Ir(C2H4)2(acac)", "note": "No temperature can be given in RPBE. With shared crowding, 473 K. As the precursor lands, a ligand already lets go of much of its hold on the metal, so its binding includes that, and its first barriers aren't those of the whole molecule. Whether a search finds such a form is partly chance, and can make similar precursors' binding differ by over 2 eV. The precursor's carbon has no sink in the model's main runs, so any that stays shuts the face, and limits the growth by assumption. A lack of deposition by the precursor alone, or a window's upper end, is therefore no sign that it's stable. In the other limit, if its carbon can also become graphite with no barrier, which may be too easy, the precursor alone first goes on depositing at 175 °C in rev-vdW-DF2. Only bare C atoms and chains become graphite, so any other fragments can jam the face, and delay that by over 100 K.", "rev-vdW-DF2": 448.0, "r²SCAN+rVV10": 448.0, "optB88-vdW": 448.0}, {"member": "Ir(C2H4)2Cp", "note": "No temperature can be given in RPBE. With shared crowding, 573 K. The precursor's carbon has no sink in the model's main runs, so any that stays shuts the face, and limits the growth by assumption. A lack of deposition by the precursor alone, or a window's upper end, is therefore no sign that it's stable. In the other limit, if its carbon can also become graphite with no barrier, which may be too easy, the precursor alone first goes on depositing at 250 °C in rev-vdW-DF2. Only bare C atoms and chains become graphite, so any other fragments can jam the face, and delay that by over 100 K.", "rev-vdW-DF2": 523.0, "r²SCAN+rVV10": 573.0, "optB88-vdW": 523.0}, {"member": "Ir(CH2CHCH2)(CO)3", "note": "With shared crowding, 498 K. As the precursor lands, a ligand already lets go of much of its hold on the metal, so its binding includes that, and its first barriers aren't those of the whole molecule. Whether a search finds such a form is partly chance, and can make similar precursors' binding differ by over 2 eV. The precursor's carbon has no sink in the model's main runs, so any that stays shuts the face, and limits the growth by assumption. A lack of deposition by the precursor alone, or a window's upper end, is therefore no sign that it's stable. In the other limit, if its carbon can also become graphite with no barrier, which may be too easy, the precursor alone first goes on depositing at 175 °C in rev-vdW-DF2. Only bare C atoms and chains become graphite, so any other fragments can jam the face, and delay that by over 100 K.", "rev-vdW-DF2": 448.0, "r²SCAN+rVV10": 448.0, "optB88-vdW": 448.0, "RPBE": 423.0}, {"member": "Ir(CH2CHCH2)3", "note": "No temperature can be given in RPBE. With shared crowding, 473 K. The precursor's carbon has no sink in the model's main runs, so any that stays shuts the face, and limits the growth by assumption. A lack of deposition by the precursor alone, or a window's upper end, is therefore no sign that it's stable. Only bare C atoms and chains become graphite, so any other fragments can jam the face, and delay that by over 100 K.", "rev-vdW-DF2": 423.0, "r²SCAN+rVV10": 448.0, "optB88-vdW": 423.0}, {"member": "Ir(CH2CHCHCH2)Cp", "note": "No temperature can be given in RPBE. With shared crowding, 523 K. Its outcome depends on steps whose tops weren't found. The precursor's carbon has no sink in the model's main runs, so any that stays shuts the face, and limits the growth by assumption. A lack of deposition by the precursor alone, or a window's upper end, is therefore no sign that it's stable. In the other limit, if its carbon can also become graphite with no barrier, which may be too easy, the precursor alone first goes on depositing at 225 °C in rev-vdW-DF2. Only bare C atoms and chains become graphite, so any other fragments can jam the face, and delay that by over 100 K.", "rev-vdW-DF2": 498.0, "optB88-vdW": 523.0}, {"member": "Ir(EtCp)(chd)", "note": "No temperature can be given in RPBE. The precursor's carbon has no sink in the model's main runs, so any that stays shuts the face, and limits the growth by assumption. A lack of deposition by the precursor alone, or a window's upper end, is therefore no sign that it's stable. In the other limit, if its carbon can also become graphite with no barrier, which may be too easy, the precursor alone first goes on depositing at 300 °C in rev-vdW-DF2. Only bare C atoms and chains become graphite, so any other fragments can jam the face, and delay that by over 100 K.", "rev-vdW-DF2": 573.0, "r²SCAN+rVV10": 623.0, "optB88-vdW": 573.0}, {"member": "Ir(EtCp)(cod)", "note": "No temperature can be given in RPBE. With shared crowding, 573 K. The precursor's carbon has no sink in the model's main runs, so any that stays shuts the face, and limits the growth by assumption. A lack of deposition by the precursor alone, or a window's upper end, is therefore no sign that it's stable. In the other limit, if its carbon can also become graphite with no barrier, which may be too easy, the precursor alone first goes on depositing at 325 °C in rev-vdW-DF2. Only bare C atoms and chains become graphite, so any other fragments can jam the face, and delay that by over 100 K.", "r²SCAN+rVV10": 623.0}, {"member": "Ir(MeCp)(chd)", "note": "With shared crowding, 573 K. Its outcome depends on steps whose tops weren't found. As the precursor lands, a ligand already lets go of much of its hold on the metal, so its binding includes that, and its first barriers aren't those of the whole molecule. Whether a search finds such a form is partly chance, and can make similar precursors' binding differ by over 2 eV. The precursor's carbon has no sink in the model's main runs, so any that stays shuts the face, and limits the growth by assumption. A lack of deposition by the precursor alone, or a window's upper end, is therefore no sign that it's stable. In the other limit, if its carbon can also become graphite with no barrier, which may be too easy, the precursor alone first goes on depositing at 325 °C in rev-vdW-DF2. Only bare C atoms and chains become graphite, so any other fragments can jam the face, and delay that by over 100 K.", "optB88-vdW": 573.0, "RPBE": 548.0}, {"member": "Ir(MeCp)(cod)", "note": "No temperature can be given in RPBE. The precursor's carbon has no sink in the model's main runs, so any that stays shuts the face, and limits the growth by assumption. A lack of deposition by the precursor alone, or a window's upper end, is therefore no sign that it's stable. In the other limit, if its carbon can also become graphite with no barrier, which may be too easy, the precursor alone first goes on depositing at 325 °C in rev-vdW-DF2. Only bare C atoms and chains become graphite, so any other fragments can jam the face, and delay that by over 100 K.", "r²SCAN+rVV10": 623.0}, {"member": "Ir(acac)(CO)2", "note": "With shared crowding, 473 K. The precursor's carbon has no sink in the model's main runs, so any that stays shuts the face, and limits the growth by assumption. A lack of deposition by the precursor alone, or a window's upper end, is therefore no sign that it's stable. In the other limit, if its carbon can also become graphite with no barrier, which may be too easy, the precursor alone first goes on depositing at 175 °C in rev-vdW-DF2. Only bare C atoms and chains become graphite, so any other fragments can jam the face, and delay that by over 100 K.", "rev-vdW-DF2": 448.0, "r²SCAN+rVV10": 448.0, "optB88-vdW": 473.0, "RPBE": 448.0}, {"member": "Ir(acac)3", "note": "No temperature can be given in RPBE. With shared crowding, 498 K. The precursor's carbon has no sink in the model's main runs, so any that stays shuts the face, and limits the growth by assumption. A lack of deposition by the precursor alone, or a window's upper end, is therefore no sign that it's stable. In the other limit, if its carbon can also become graphite with no barrier, which may be too easy, the precursor alone first goes on depositing at 250 °C in rev-vdW-DF2. Only bare C atoms and chains become graphite, so any other fragments can jam the face, and delay that by over 100 K. Near or below the simulated amounts of C*, DFT's layers rebuild the face or react, so their saturation is unsure, and a real face may go on reacting.", "rev-vdW-DF2": 523.0, "r²SCAN+rVV10": 548.0, "optB88-vdW": 523.0}, {"member": "Ir(cod)Cp", "note": "No temperature can be given in RPBE. The precursor's carbon has no sink in the model's main runs, so any that stays shuts the face, and limits the growth by assumption. A lack of deposition by the precursor alone, or a window's upper end, is therefore no sign that it's stable. In the other limit, if its carbon can also become graphite with no barrier, which may be too easy, the precursor alone first goes on depositing at 300 °C in rev-vdW-DF2. Only bare C atoms and chains become graphite, so any other fragments can jam the face, and delay that by over 100 K.", "rev-vdW-DF2": 573.0, "r²SCAN+rVV10": 573.0}, {"member": "Ir(hfac)(CO)2", "note": "No temperature can be given in rev-vdW-DF2, r²SCAN+rVV10, optB88-vdW and RPBE. The precursor's carbon has no sink in the model's main runs, so any that stays shuts the face, and limits the growth by assumption. A lack of deposition by the precursor alone, or a window's upper end, is therefore no sign that it's stable. In the other limit, if its carbon can also become graphite with no barrier, which may be too easy, the precursor alone still stops up to 650 °C in rev-vdW-DF2. Other residues, or fragments that don't reach bare C, can still shut the face, so that is no sign of stability either."}, {"member": "IrCp(CO)2", "note": "With shared crowding, 573 K. As the precursor lands, a ligand already lets go of much of its hold on the metal, so its binding includes that, and its first barriers aren't those of the whole molecule. Whether a search finds such a form is partly chance, and can make similar precursors' binding differ by over 2 eV. The precursor's carbon has no sink in the model's main runs, so any that stays shuts the face, and limits the growth by assumption. A lack of deposition by the precursor alone, or a window's upper end, is therefore no sign that it's stable. In the other limit, if its carbon can also become graphite with no barrier, which may be too easy, the precursor alone first goes on depositing at 250 °C in rev-vdW-DF2. Only bare C atoms and chains become graphite, so any other fragments can jam the face, and delay that by over 100 K.", "rev-vdW-DF2": 523.0, "r²SCAN+rVV10": 523.0, "optB88-vdW": 623.0}]}, {"quantity": "the width of the film's window of self-limited growth up to 400 °C, in K (25 for each temperature in it)", "methods_and_checks": ["Our own mean-field simulations of thermal ALD on one face of the film, every 25 °C from 50 to 650 °C, with rate constants from plane-wave DFT: rev-vdW-DF2's structures and vibrations, and each functional's single points. Doses are 10 Pa of the precursor for 2 s and 100 Pa of each co-reactant for 10 s. optB88-vdW is close kin to rev-vdW-DF2, and RPBE has no dispersion, which can give a molecule a false barrier to landing. The model has only the film's own surface and buries free carbon only where a quantity says so, so it can miss the decomposition that ends a real window. It assumes that by-products never return, so that an uphill cycle can run, that a dose of Si or B limits itself, and that just one layer of a compound film can react in a cycle, and mixes freely. It also assumes that H and a co-reactant's own species don't crowd the precursor's, though in DFT's layers they do. Many windows rest on that, so a note gives rev-vdW-DF2's value with shared crowding where it differs. Each cycle has its own list of steps, whose choice can change a carbon-bearing precursor's growth hundreds of times, and decide whether there is any. A full layer can jam, since a step's products need their whole size in it, which can give a false lack of growth. Growth can be very sensitive to those sizes: making one residue 7% smaller cut one cycle's a hundredfold, and giving fragments that differ only in H their own sizes, in place of one, moved some onsets by over 200 K, in several functionals alike. Growth counts as the film's where it's near its composition, the precursor doesn't go on depositing with its residues, and no one foreign solid stays favoured, with over one atom a nm² of its foreign elements on the face, through all the doses (in unlimited growth, the precursor's) of the last cycle, or of most of the last ones where they swing. One usually is after some dose, so a real film may be impure. Growth doesn't count as self-limited where a longer dose of the precursor, or of a co-reactant with Al or Zn, was found to raise the deposit steeply, to several layers. All four functionals put every checked deposition from a halide, a carbonyl or RuO4 too far uphill, by about half of its enthalpy's mean size, so a lack of growth, or etching, may be false even where they agree. This model missed our pass mark against published processes (70% of each outcome right, and temperatures within 50 K, better than guessing their median and 75% in order). So did an earlier version, whose cases guided its changes. It ran at its own doses, on flat faces, and is fitted to no case, but wasn't built blind to any. Growth counted, self-limited or not, at any temperature that the paper tried, unless one foreign solid stayed favoured. The figures are rev-vdW-DF2's. Its new cases are too few for a pass. Of 6 processes that grew the metal, it grew it in 3, but all of those are just old cases with one more dose. In 6 that grew an oxide or a nitride, it grew no metal, but nothing else either. For 7 precursors, its temperatures of decomposition were a mean 219 K from the published ones (42% of the absolute temperature; +162 K with its sign), or 120 K (23%; +40 K) if their carbon can become graphite, against 85 K for guessing their median. Many of the published ones are only upper bounds, and one is disputed. On the old cases, which are no test of the changes, it grew the metal in 19 of the 24 that did (RPBE in 4, and rev-vdW-DF2 in 2 if every adsorbate crowds every other), and wrongly in 3 of the 11 that didn't. It was off by 78 K (16%; +58 K) in 18 lowest reported temperatures of growth, against 47 K for guessing, and by 267 K (50%; +255 K) in 8 of decomposition, or 126 K (24%; +37 K) with graphite, against 86 K. Temperatures outside 50 to 650 °C count as those ends, and without graphite 9 of the 15 precursors didn't decompose below 650 °C. Most of the processes that grew the metal burn the ligands of Ru, Rh or Ir, and none confirms the model's growth from a chloride, or of a silicide or an aluminide. The model also missed our pass mark on published processes for Co, Cu, Ni, Pt, W and four nitrides, with no silicide or aluminide among them. They were listed beforehand, but the model was then changed after runs on closely related cycles, and a few weren't calculated. In rev-vdW-DF2 it grew the metal in 13 of 15 that did (7 if every adsorbate crowds every other, and 4 in RPBE), though two of those were only a Cu precursor's own decomposition. The count stayed at 13 until more of nitrogen's steps were added, which made it 14, but that came after these results had been seen, so the gain is no test. It grew the metal in just 2 of 12 more that had been set aside as poorer tests. It grew a conducting nitride in 2 of 10 that did, and only from 450 °C. Of 28 that gave an oxide, another nitride or nothing, it wrongly grew the conductor in 11 (4 with that crowding), and nothing in 14. With O₂ or O₃ as the only co-reactant, all 12 processes of Co, Cu, Ni and W really gave oxides, but it gave the metal in 7. It was off by a mean 122 K (23% of the absolute temperature; +89 K with its sign) in 11 lowest reported temperatures of growth, most of all on the nitrides, against 79 K for guessing their median. In 11 temperatures of decomposition, many only bounds and none on Cu or Ni, it was off by 264 K (51%; +264 K), or 135 K (26%; +84 K) with graphite, against 66 K. Those figures count as 650 °C the 2 that didn't grow below that, and the 7 that didn't decompose (1 with graphite)."], "members": [{"member": "Ir(C2H4)2(acac)", "note": "The precursor's own deposition leaves 125 K of rev-vdW-DF2's window if its carbon can also become graphite with no barrier. At 200 °C rev-vdW-DF2 favours solid C after Ir(C2H4)2(acac), by 1.00 eV an atom; and IrO2 after O2, by 0.51 eV an atom. The model keeps such atoms on top, for another dose to remove, so a real film may be less pure, or that solid. As the precursor lands, a ligand already lets go of much of its hold on the metal, so its binding includes that, and its first barriers aren't those of the whole molecule. Whether a search finds such a form is partly chance, and can make similar precursors' binding differ by over 2 eV. The precursor's carbon has no sink in the model's main runs, so any that stays shuts the face, and limits the growth by assumption. A lack of deposition by the precursor alone, or a window's upper end, is therefore no sign that it's stable. In the other limit, if its carbon can also become graphite with no barrier, which may be too easy, the precursor alone first goes on depositing at 175 °C in rev-vdW-DF2. Only bare C atoms and chains become graphite, so any other fragments can jam the face, and delay that by over 100 K. IrO2 or IrO3 leaves as fast as its vapour pressure in the model allows at 325 to 650 °C in rev-vdW-DF2; 500 to 650 °C in r²SCAN+rVV10; 350 to 650 °C in optB88-vdW. That rate is an upper bound, and the pressure can be several powers of ten off, so any etching, onset or end of growth there is unsure. Up to 400 °C the film is etched as IrO3 in only some functionals (400 °C in rev-vdW-DF2; 50 to 400 °C in RPBE), so that may be their error. At 50 °C that gas's vapour pressure is about 1e-21 Pa in rev-vdW-DF2, 1e-30 Pa in r²SCAN+rVV10, 1e-22 Pa in optB88-vdW and 1e2 Pa in RPBE.", "rev-vdW-DF2": 325.0, "r²SCAN+rVV10": 325.0, "optB88-vdW": 325.0, "RPBE": 0.0}, {"member": "Ir(C2H4)2Cp", "note": "With shared crowding, 50 K. The precursor's own deposition leaves 200 K of rev-vdW-DF2's window if its carbon can also become graphite with no barrier. At 225 °C rev-vdW-DF2 favours solid C after Ir(C2H4)2Cp, by 0.68 eV an atom; and IrO2 after O2, by 0.49 eV an atom. The model keeps such atoms on top, for another dose to remove, so a real film may be less pure, or that solid. The precursor's carbon has no sink in the model's main runs, so any that stays shuts the face, and limits the growth by assumption. A lack of deposition by the precursor alone, or a window's upper end, is therefore no sign that it's stable. In the other limit, if its carbon can also become graphite with no barrier, which may be too easy, the precursor alone first goes on depositing at 250 °C in rev-vdW-DF2. Only bare C atoms and chains become graphite, so any other fragments can jam the face, and delay that by over 100 K. IrO2 or IrO3 leaves as fast as its vapour pressure in the model allows at 325 to 650 °C in rev-vdW-DF2; 500 to 650 °C in r²SCAN+rVV10; 350 to 650 °C in optB88-vdW. That rate is an upper bound, and the pressure can be several powers of ten off, so any etching, onset or end of growth there is unsure. Up to 400 °C the film is etched as IrO3 in only some functionals (400 °C in rev-vdW-DF2; 400 °C in optB88-vdW; 50 to 400 °C in RPBE), so that may be their error. At 50 °C that gas's vapour pressure is about 1e-21 Pa in rev-vdW-DF2, 1e-30 Pa in r²SCAN+rVV10, 1e-22 Pa in optB88-vdW and 1e2 Pa in RPBE.", "rev-vdW-DF2": 350.0, "r²SCAN+rVV10": 325.0, "optB88-vdW": 325.0, "RPBE": 0.0}, {"member": "Ir(CH2CHCH2)(CO)3", "note": "With shared crowding, 75 K. The precursor's own deposition leaves 25 K of rev-vdW-DF2's window if its carbon can also become graphite with no barrier. At 225 °C rev-vdW-DF2 favours solid C after Ir(CH2CHCH2)(CO)3, by 1.43 eV an atom; and IrO2 after O2, by 0.49 eV an atom. The model keeps such atoms on top, for another dose to remove, so a real film may be less pure, or that solid. As the precursor lands, a ligand already lets go of much of its hold on the metal, so its binding includes that, and its first barriers aren't those of the whole molecule. Whether a search finds such a form is partly chance, and can make similar precursors' binding differ by over 2 eV. The precursor's carbon has no sink in the model's main runs, so any that stays shuts the face, and limits the growth by assumption. A lack of deposition by the precursor alone, or a window's upper end, is therefore no sign that it's stable. In the other limit, if its carbon can also become graphite with no barrier, which may be too easy, the precursor alone first goes on depositing at 175 °C in rev-vdW-DF2. Only bare C atoms and chains become graphite, so any other fragments can jam the face, and delay that by over 100 K. IrO2 or IrO3 leaves as fast as its vapour pressure in the model allows at 325 to 650 °C in rev-vdW-DF2; 500 to 650 °C in r²SCAN+rVV10; 350 to 650 °C in optB88-vdW. That rate is an upper bound, and the pressure can be several powers of ten off, so any etching, onset or end of growth there is unsure. Up to 400 °C the film is etched as IrO3 in only some functionals (50 to 400 °C in RPBE), so that may be their error. At 50 °C that gas's vapour pressure is about 1e-21 Pa in rev-vdW-DF2, 1e-30 Pa in r²SCAN+rVV10, 1e-22 Pa in optB88-vdW and 1e2 Pa in RPBE.", "RPBE": 0.0}, {"member": "Ir(CH2CHCH2)3", "note": "With shared crowding, 0 K. The precursor's own deposition leaves 50 K of rev-vdW-DF2's window if its carbon can also become graphite with no barrier. At 250 °C rev-vdW-DF2 favours solid C after Ir(CH2CHCH2)3, by 0.52 eV an atom; and IrO2 after O2, by 0.47 eV an atom. The model keeps such atoms on top, for another dose to remove, so a real film may be less pure, or that solid. The precursor's carbon has no sink in the model's main runs, so any that stays shuts the face, and limits the growth by assumption. A lack of deposition by the precursor alone, or a window's upper end, is therefore no sign that it's stable. Only bare C atoms and chains become graphite, so any other fragments can jam the face, and delay that by over 100 K. IrO2 or IrO3 leaves as fast as its vapour pressure in the model allows at 325 to 650 °C in rev-vdW-DF2; 500 to 650 °C in r²SCAN+rVV10; 350 to 650 °C in optB88-vdW. That rate is an upper bound, and the pressure can be several powers of ten off, so any etching, onset or end of growth there is unsure. Up to 400 °C the film is etched as IrO3 in only some functionals (375 to 400 °C in rev-vdW-DF2; 400 °C in optB88-vdW; 50 to 400 °C in RPBE), so that may be their error. At 50 °C that gas's vapour pressure is about 1e-21 Pa in rev-vdW-DF2, 1e-30 Pa in r²SCAN+rVV10, 1e-22 Pa in optB88-vdW and 1e2 Pa in RPBE.", "rev-vdW-DF2": 250.0, "r²SCAN+rVV10": 250.0, "optB88-vdW": 275.0, "RPBE": 0.0}, {"member": "Ir(CH2CHCHCH2)Cp", "note": "With shared crowding, 125 K. The precursor's own deposition leaves 175 K of rev-vdW-DF2's window if its carbon can also become graphite with no barrier. At 250 °C rev-vdW-DF2 favours solid C after Ir(CH2CHCHCH2)Cp, by 0.91 eV an atom; and IrO2 after O2, by 0.47 eV an atom. The model keeps such atoms on top, for another dose to remove, so a real film may be less pure, or that solid. Its outcome depends on steps whose tops weren't found. The precursor's carbon has no sink in the model's main runs, so any that stays shuts the face, and limits the growth by assumption. A lack of deposition by the precursor alone, or a window's upper end, is therefore no sign that it's stable. In the other limit, if its carbon can also become graphite with no barrier, which may be too easy, the precursor alone first goes on depositing at 225 °C in rev-vdW-DF2. Only bare C atoms and chains become graphite, so any other fragments can jam the face, and delay that by over 100 K. IrO2 or IrO3 leaves as fast as its vapour pressure in the model allows at 325 to 650 °C in rev-vdW-DF2; 500 to 650 °C in r²SCAN+rVV10; 350 to 650 °C in optB88-vdW. That rate is an upper bound, and the pressure can be several powers of ten off, so any etching, onset or end of growth there is unsure. At 50 °C in optB88-vdW the cycles don't settle, but swing, and their mean is given. Such swings need the model's uniform layer, and may not be real. Up to 400 °C the film is etched as IrO3 in only some functionals (400 °C in rev-vdW-DF2; 50 to 400 °C in RPBE), so that may be their error. At 50 °C that gas's vapour pressure is about 1e-21 Pa in rev-vdW-DF2, 1e-30 Pa in r²SCAN+rVV10, 1e-22 Pa in optB88-vdW and 1e2 Pa in RPBE.", "rev-vdW-DF2": 300.0, "r²SCAN+rVV10": 275.0, "optB88-vdW": 300.0, "RPBE": 0.0}, {"member": "Ir(EtCp)(chd)", "note": "With shared crowding, 0 K. The precursor's own deposition leaves 225 K of rev-vdW-DF2's window if its carbon can also become graphite with no barrier. At 225 °C rev-vdW-DF2 favours solid C after Ir(EtCp)(chd), by 0.38 eV an atom; and IrO2 after O2, by 0.49 eV an atom. The model keeps such atoms on top, for another dose to remove, so a real film may be less pure, or that solid. The precursor's carbon has no sink in the model's main runs, so any that stays shuts the face, and limits the growth by assumption. A lack of deposition by the precursor alone, or a window's upper end, is therefore no sign that it's stable. In the other limit, if its carbon can also become graphite with no barrier, which may be too easy, the precursor alone first goes on depositing at 300 °C in rev-vdW-DF2. Only bare C atoms and chains become graphite, so any other fragments can jam the face, and delay that by over 100 K. IrO2 or IrO3 leaves as fast as its vapour pressure in the model allows at 325 to 650 °C in rev-vdW-DF2; 500 to 650 °C in r²SCAN+rVV10; 350 to 650 °C in optB88-vdW. That rate is an upper bound, and the pressure can be several powers of ten off, so any etching, onset or end of growth there is unsure. Up to 400 °C the film is etched as IrO3 in only some functionals (400 °C in rev-vdW-DF2; 400 °C in optB88-vdW; 50 to 400 °C in RPBE), so that may be their error. At 50 °C that gas's vapour pressure is about 1e-21 Pa in rev-vdW-DF2, 1e-30 Pa in r²SCAN+rVV10, 1e-22 Pa in optB88-vdW and 1e2 Pa in RPBE.", "rev-vdW-DF2": 275.0, "r²SCAN+rVV10": 250.0, "optB88-vdW": 250.0, "RPBE": 0.0}, {"member": "Ir(EtCp)(cod)", "note": "With shared crowding, 0 K. The precursor's own deposition leaves 100 K of rev-vdW-DF2's window if its carbon can also become graphite with no barrier. At 300 °C rev-vdW-DF2 favours solid C after Ir(EtCp)(cod), by 0.56 eV an atom; and IrO2 after O2, by 0.42 eV an atom. The model keeps such atoms on top, for another dose to remove, so a real film may be less pure, or that solid. The precursor's carbon has no sink in the model's main runs, so any that stays shuts the face, and limits the growth by assumption. A lack of deposition by the precursor alone, or a window's upper end, is therefore no sign that it's stable. In the other limit, if its carbon can also become graphite with no barrier, which may be too easy, the precursor alone first goes on depositing at 325 °C in rev-vdW-DF2. Only bare C atoms and chains become graphite, so any other fragments can jam the face, and delay that by over 100 K. IrO2 or IrO3 leaves as fast as its vapour pressure in the model allows at 325 to 650 °C in rev-vdW-DF2; 500 to 650 °C in r²SCAN+rVV10; 350 to 650 °C in optB88-vdW. That rate is an upper bound, and the pressure can be several powers of ten off, so any etching, onset or end of growth there is unsure. Up to 400 °C the film is etched as IrO3 in only some functionals (375 to 400 °C in rev-vdW-DF2; 400 °C in optB88-vdW; 50 to 400 °C in RPBE), so that may be their error. At 50 °C that gas's vapour pressure is about 1e-21 Pa in rev-vdW-DF2, 1e-30 Pa in r²SCAN+rVV10, 1e-22 Pa in optB88-vdW and 1e2 Pa in RPBE.", "RPBE": 0.0}, {"member": "Ir(MeCp)(chd)", "note": "With shared crowding, 0 K. The precursor's own deposition leaves 125 K of rev-vdW-DF2's window if its carbon can also become graphite with no barrier. At 300 °C rev-vdW-DF2 favours solid C after Ir(MeCp)(chd), by 0.81 eV an atom; and IrO2 after O2, by 0.42 eV an atom. The model keeps such atoms on top, for another dose to remove, so a real film may be less pure, or that solid. Its outcome depends on steps whose tops weren't found. As the precursor lands, a ligand already lets go of much of its hold on the metal, so its binding includes that, and its first barriers aren't those of the whole molecule. Whether a search finds such a form is partly chance, and can make similar precursors' binding differ by over 2 eV. The precursor's carbon has no sink in the model's main runs, so any that stays shuts the face, and limits the growth by assumption. A lack of deposition by the precursor alone, or a window's upper end, is therefore no sign that it's stable. In the other limit, if its carbon can also become graphite with no barrier, which may be too easy, the precursor alone first goes on depositing at 325 °C in rev-vdW-DF2. Only bare C atoms and chains become graphite, so any other fragments can jam the face, and delay that by over 100 K. IrO2 or IrO3 leaves as fast as its vapour pressure in the model allows at 325 to 650 °C in rev-vdW-DF2; 500 to 650 °C in r²SCAN+rVV10; 350 to 650 °C in optB88-vdW. That rate is an upper bound, and the pressure can be several powers of ten off, so any etching, onset or end of growth there is unsure. At 175 °C in rev-vdW-DF2 the cycles don't settle, but swing, and their mean is given. Such swings need the model's uniform layer, and may not be real. Up to 400 °C the film is etched as IrO3 in only some functionals (400 °C in rev-vdW-DF2; 50 to 400 °C in RPBE), so that may be their error. At 50 °C that gas's vapour pressure is about 1e-21 Pa in rev-vdW-DF2, 1e-30 Pa in r²SCAN+rVV10, 1e-22 Pa in optB88-vdW and 1e2 Pa in RPBE.", "rev-vdW-DF2": 200.0, "r²SCAN+rVV10": 225.0, "optB88-vdW": 250.0, "RPBE": 0.0}, {"member": "Ir(MeCp)(cod)", "note": "With shared crowding, 0 K. The precursor's own deposition leaves 100 K of rev-vdW-DF2's window if its carbon can also become graphite with no barrier. At 300 °C rev-vdW-DF2 favours solid C after Ir(MeCp)(cod), by 0.84 eV an atom; and IrO2 after O2, by 0.42 eV an atom. The model keeps such atoms on top, for another dose to remove, so a real film may be less pure, or that solid. The precursor's carbon has no sink in the model's main runs, so any that stays shuts the face, and limits the growth by assumption. A lack of deposition by the precursor alone, or a window's upper end, is therefore no sign that it's stable. In the other limit, if its carbon can also become graphite with no barrier, which may be too easy, the precursor alone first goes on depositing at 325 °C in rev-vdW-DF2. Only bare C atoms and chains become graphite, so any other fragments can jam the face, and delay that by over 100 K. IrO2 or IrO3 leaves as fast as its vapour pressure in the model allows at 325 to 650 °C in rev-vdW-DF2; 500 to 650 °C in r²SCAN+rVV10; 350 to 650 °C in optB88-vdW. That rate is an upper bound, and the pressure can be several powers of ten off, so any etching, onset or end of growth there is unsure. At 250 °C in r²SCAN+rVV10; 225 °C in optB88-vdW the cycles don't settle, but swing, and their mean is given. Such swings need the model's uniform layer, and may not be real. Up to 400 °C the film is etched as IrO3 in only some functionals (375 to 400 °C in rev-vdW-DF2; 400 °C in optB88-vdW; 50 to 400 °C in RPBE), so that may be their error. At 50 °C that gas's vapour pressure is about 1e-21 Pa in rev-vdW-DF2, 1e-30 Pa in r²SCAN+rVV10, 1e-22 Pa in optB88-vdW and 1e2 Pa in RPBE.", "r²SCAN+rVV10": 175.0, "optB88-vdW": 175.0, "RPBE": 0.0}, {"member": "Ir(acac)(CO)2", "note": "With shared crowding, 100 K. The precursor's own deposition leaves 125 K of rev-vdW-DF2's window if its carbon can also become graphite with no barrier. At 225 °C rev-vdW-DF2 favours solid C after Ir(acac)(CO)2, by 1.21 eV an atom; and IrO2 after O2, by 0.49 eV an atom. The model keeps such atoms on top, for another dose to remove, so a real film may be less pure, or that solid. The precursor's carbon has no sink in the model's main runs, so any that stays shuts the face, and limits the growth by assumption. A lack of deposition by the precursor alone, or a window's upper end, is therefore no sign that it's stable. In the other limit, if its carbon can also become graphite with no barrier, which may be too easy, the precursor alone first goes on depositing at 175 °C in rev-vdW-DF2. Only bare C atoms and chains become graphite, so any other fragments can jam the face, and delay that by over 100 K. IrO2 or IrO3 leaves as fast as its vapour pressure in the model allows at 325 to 650 °C in rev-vdW-DF2; 500 to 650 °C in r²SCAN+rVV10; 350 to 650 °C in optB88-vdW. That rate is an upper bound, and the pressure can be several powers of ten off, so any etching, onset or end of growth there is unsure. Up to 400 °C the film is etched as IrO3 in only some functionals (400 °C in rev-vdW-DF2; 50 to 400 °C in RPBE), so that may be their error. At 50 °C that gas's vapour pressure is about 1e-21 Pa in rev-vdW-DF2, 1e-30 Pa in r²SCAN+rVV10, 1e-22 Pa in optB88-vdW and 1e2 Pa in RPBE.", "rev-vdW-DF2": 350.0, "r²SCAN+rVV10": 350.0, "optB88-vdW": 375.0, "RPBE": 0.0}, {"member": "Ir(acac)3", "note": "With shared crowding, 0 K. The precursor's own deposition leaves 175 K of rev-vdW-DF2's window if its carbon can also become graphite with no barrier. At 225 °C rev-vdW-DF2 favours solid C after Ir(acac)3, by 0.59 eV an atom; and IrO2 after O2, by 0.49 eV an atom. The model keeps such atoms on top, for another dose to remove, so a real film may be less pure, or that solid. The precursor's carbon has no sink in the model's main runs, so any that stays shuts the face, and limits the growth by assumption. A lack of deposition by the precursor alone, or a window's upper end, is therefore no sign that it's stable. In the other limit, if its carbon can also become graphite with no barrier, which may be too easy, the precursor alone first goes on depositing at 250 °C in rev-vdW-DF2. Only bare C atoms and chains become graphite, so any other fragments can jam the face, and delay that by over 100 K. IrO2 or IrO3 leaves as fast as its vapour pressure in the model allows at 325 to 650 °C in rev-vdW-DF2; 500 to 650 °C in r²SCAN+rVV10; 350 to 650 °C in optB88-vdW. That rate is an upper bound, and the pressure can be several powers of ten off, so any etching, onset or end of growth there is unsure. Up to 400 °C the film is etched as IrO3 in only some functionals (375 to 400 °C in rev-vdW-DF2; 400 °C in optB88-vdW; 50 to 400 °C in RPBE), so that may be their error. At 50 °C that gas's vapour pressure is about 1e-21 Pa in rev-vdW-DF2, 1e-30 Pa in r²SCAN+rVV10, 1e-22 Pa in optB88-vdW and 1e2 Pa in RPBE. Near or below the simulated amounts of C*, DFT's layers rebuild the face or react, so their saturation is unsure, and a real face may go on reacting.", "rev-vdW-DF2": 300.0, "r²SCAN+rVV10": 300.0, "optB88-vdW": 325.0, "RPBE": 0.0}, {"member": "Ir(cod)Cp", "note": "With shared crowding, 0 K. The precursor's own deposition leaves 75 K of rev-vdW-DF2's window if its carbon can also become graphite with no barrier. At 300 °C rev-vdW-DF2 favours solid C after Ir(cod)Cp, by 0.90 eV an atom; and IrO2 after O2, by 0.42 eV an atom. The model keeps such atoms on top, for another dose to remove, so a real film may be less pure, or that solid. The precursor's carbon has no sink in the model's main runs, so any that stays shuts the face, and limits the growth by assumption. A lack of deposition by the precursor alone, or a window's upper end, is therefore no sign that it's stable. In the other limit, if its carbon can also become graphite with no barrier, which may be too easy, the precursor alone first goes on depositing at 300 °C in rev-vdW-DF2. Only bare C atoms and chains become graphite, so any other fragments can jam the face, and delay that by over 100 K. IrO2 or IrO3 leaves as fast as its vapour pressure in the model allows at 325 to 650 °C in rev-vdW-DF2; 500 to 650 °C in r²SCAN+rVV10; 350 to 650 °C in optB88-vdW. That rate is an upper bound, and the pressure can be several powers of ten off, so any etching, onset or end of growth there is unsure. At 250 °C in r²SCAN+rVV10 the cycles don't settle, but swing, and their mean is given. Such swings need the model's uniform layer, and may not be real. Up to 400 °C the film is etched as IrO3 in only some functionals (400 °C in rev-vdW-DF2; 400 °C in optB88-vdW; 50 to 400 °C in RPBE), so that may be their error. At 50 °C that gas's vapour pressure is about 1e-21 Pa in rev-vdW-DF2, 1e-30 Pa in r²SCAN+rVV10, 1e-22 Pa in optB88-vdW and 1e2 Pa in RPBE.", "r²SCAN+rVV10": 175.0, "RPBE": 0.0}, {"member": "Ir(hfac)(CO)2", "note": "With shared crowding, 25 K. The precursor's carbon has no sink in the model's main runs, so any that stays shuts the face, and limits the growth by assumption. A lack of deposition by the precursor alone, or a window's upper end, is therefore no sign that it's stable. In the other limit, if its carbon can also become graphite with no barrier, which may be too easy, the precursor alone still stops up to 650 °C in rev-vdW-DF2. Other residues, or fragments that don't reach bare C, can still shut the face, so that is no sign of stability either. IrO2 or IrO3 leaves as fast as its vapour pressure in the model allows at 325 to 650 °C in rev-vdW-DF2; 500 to 650 °C in r²SCAN+rVV10; 350 to 650 °C in optB88-vdW. That rate is an upper bound, and the pressure can be several powers of ten off, so any etching, onset or end of growth there is unsure. Up to 400 °C the film is etched as IrO3 in only some functionals (350 to 400 °C in rev-vdW-DF2; 375 to 400 °C in optB88-vdW; 50 to 400 °C in RPBE), so that may be their error. At 50 °C that gas's vapour pressure is about 1e-21 Pa in rev-vdW-DF2, 1e-30 Pa in r²SCAN+rVV10, 1e-22 Pa in optB88-vdW and 1e2 Pa in RPBE.", "rev-vdW-DF2": 0.0, "r²SCAN+rVV10": 0.0, "optB88-vdW": 0.0, "RPBE": 0.0}, {"member": "IrCp(CO)2", "note": "With shared crowding, 0 K. The precursor's own deposition leaves 175 K of rev-vdW-DF2's window if its carbon can also become graphite with no barrier. At 225 °C rev-vdW-DF2 favours solid C after IrCp(CO)2, by 1.08 eV an atom; and IrO2 after O2, by 0.49 eV an atom. The model keeps such atoms on top, for another dose to remove, so a real film may be less pure, or that solid. As the precursor lands, a ligand already lets go of much of its hold on the metal, so its binding includes that, and its first barriers aren't those of the whole molecule. Whether a search finds such a form is partly chance, and can make similar precursors' binding differ by over 2 eV. The precursor's carbon has no sink in the model's main runs, so any that stays shuts the face, and limits the growth by assumption. A lack of deposition by the precursor alone, or a window's upper end, is therefore no sign that it's stable. In the other limit, if its carbon can also become graphite with no barrier, which may be too easy, the precursor alone first goes on depositing at 250 °C in rev-vdW-DF2. Only bare C atoms and chains become graphite, so any other fragments can jam the face, and delay that by over 100 K. IrO2 or IrO3 leaves as fast as its vapour pressure in the model allows at 325 to 650 °C in rev-vdW-DF2; 500 to 650 °C in r²SCAN+rVV10; 350 to 650 °C in optB88-vdW. That rate is an upper bound, and the pressure can be several powers of ten off, so any etching, onset or end of growth there is unsure. Up to 400 °C the film is etched as IrO3 in only some functionals (400 °C in rev-vdW-DF2; 50 to 400 °C in RPBE), so that may be their error. At 50 °C that gas's vapour pressure is about 1e-21 Pa in rev-vdW-DF2, 1e-30 Pa in r²SCAN+rVV10, 1e-22 Pa in optB88-vdW and 1e2 Pa in RPBE.", "rev-vdW-DF2": 325.0, "r²SCAN+rVV10": 325.0, "optB88-vdW": 350.0, "RPBE": 0.0}]}]}